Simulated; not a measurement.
{"series": "Thermal ALD on Rh(211) with O2", "what_changes": "the metal's precursor", "about": "These values are gathered from the members' own records, and the series may have further members that aren't given here. A pair of members is compared in the methods that have both. The methods disagree on it if two put it in opposite orders, each by more than any stated margin, and it's otherwise too close to tell if one is within that margin. Signs are counted likewise. A percentage is null where the mean size is within the margin. Agreement between methods doesn't show that they're right.", "quantities": [{"quantity": "the lowest temperature at which the film grows, limited or not, in K", "methods_and_checks": ["Our own mean-field simulations of thermal ALD on one face of the film, every 25 °C from 50 to 650 °C, with rate constants from plane-wave DFT: rev-vdW-DF2's structures and vibrations, and each functional's single points. Doses are 10 Pa of the precursor for 2 s and 100 Pa of each co-reactant for 10 s. optB88-vdW is close kin to rev-vdW-DF2, and RPBE has no dispersion, which can give a molecule a false barrier to landing. The model has only the film's own surface and buries free carbon only where a quantity says so, so it can miss the decomposition that ends a real window. It assumes that by-products never return, so that an uphill cycle can run, that a dose of Si or B limits itself, and that just one layer of a compound film can react in a cycle, and mixes freely. It also assumes that H and a co-reactant's own species don't crowd the precursor's, though in DFT's layers they do. Many windows rest on that, so a note gives rev-vdW-DF2's value with shared crowding where it differs. Each cycle has its own list of steps, whose choice can change a carbon-bearing precursor's growth hundreds of times, and decide whether there is any. A full layer can jam, since a step's products need their whole size in it, which can give a false lack of growth. Growth can be very sensitive to those sizes: making one residue 7% smaller cut one cycle's a hundredfold, and giving fragments that differ only in H their own sizes, in place of one, moved some onsets by over 200 K, in several functionals alike. Growth counts as the film's where it's near its composition, the precursor doesn't go on depositing with its residues, and no one foreign solid stays favoured, with over one atom a nm² of its foreign elements on the face, through all the doses (in unlimited growth, the precursor's) of the last cycle, or of most of the last ones where they swing. One usually is after some dose, so a real film may be impure. Growth doesn't count as self-limited where a longer dose of the precursor, or of a co-reactant with Al or Zn, was found to raise the deposit steeply, to several layers. All four functionals put every checked deposition from a halide, a carbonyl or RuO4 too far uphill, by about half of its enthalpy's mean size, so a lack of growth, or etching, may be false even where they agree. This model missed our pass mark against published processes (70% of each outcome right, and temperatures within 50 K, better than guessing their median and 75% in order). So did an earlier version, whose cases guided its changes. It ran at its own doses, on flat faces, and is fitted to no case, but wasn't built blind to any. Growth counted, self-limited or not, at any temperature that the paper tried, unless one foreign solid stayed favoured. The figures are rev-vdW-DF2's. Its new cases are too few for a pass. Of 6 processes that grew the metal, it grew it in 3, but all of those are just old cases with one more dose. In 6 that grew an oxide or a nitride, it grew no metal, but nothing else either. For 7 precursors, its temperatures of decomposition were a mean 219 K from the published ones (42% of the absolute temperature; +162 K with its sign), or 120 K (23%; +40 K) if their carbon can become graphite, against 85 K for guessing their median. Many of the published ones are only upper bounds, and one is disputed. On the old cases, which are no test of the changes, it grew the metal in 19 of the 24 that did (RPBE in 4, and rev-vdW-DF2 in 2 if every adsorbate crowds every other), and wrongly in 3 of the 11 that didn't. It was off by 78 K (16%; +58 K) in 18 lowest reported temperatures of growth, against 47 K for guessing, and by 267 K (50%; +255 K) in 8 of decomposition, or 126 K (24%; +37 K) with graphite, against 86 K. Temperatures outside 50 to 650 °C count as those ends, and without graphite 9 of the 15 precursors didn't decompose below 650 °C. Most of the processes that grew the metal burn the ligands of Ru, Rh or Ir, and none confirms the model's growth from a chloride, or of a silicide or an aluminide. The model also missed our pass mark on published processes for Co, Cu, Ni, Pt, W and four nitrides, with no silicide or aluminide among them. They were listed beforehand, but the model was then changed after runs on closely related cycles, and a few weren't calculated. In rev-vdW-DF2 it grew the metal in 13 of 15 that did (7 if every adsorbate crowds every other, and 4 in RPBE), though two of those were only a Cu precursor's own decomposition. The count stayed at 13 until more of nitrogen's steps were added, which made it 14, but that came after these results had been seen, so the gain is no test. It grew the metal in just 2 of 12 more that had been set aside as poorer tests. It grew a conducting nitride in 2 of 10 that did, and only from 450 °C. Of 28 that gave an oxide, another nitride or nothing, it wrongly grew the conductor in 11 (4 with that crowding), and nothing in 14. With O₂ or O₃ as the only co-reactant, all 12 processes of Co, Cu, Ni and W really gave oxides, but it gave the metal in 7. It was off by a mean 122 K (23% of the absolute temperature; +89 K with its sign) in 11 lowest reported temperatures of growth, most of all on the nitrides, against 79 K for guessing their median. In 11 temperatures of decomposition, many only bounds and none on Cu or Ni, it was off by 264 K (51%; +264 K), or 135 K (26%; +84 K) with graphite, against 66 K. Those figures count as 650 °C the 2 that didn't grow below that, and the 7 that didn't decompose (1 with graphite)."], "members": [{"member": "Rh(C2H4)2(acac)", "note": "None up to 923 K in RPBE. With shared crowding, 698 K. The cycles already deposit from 373 K in rev-vdW-DF2 (solid C) and 348 K in optB88-vdW (solid C), and only the favouring of that solid keeps this from counting. How much of it would form wasn't calculated. At 275 °C rev-vdW-DF2 favours solid C after Rh(C2H4)2(acac), by 0.89 eV an atom; and RhO2 after O2, by 0.46 eV an atom. The model keeps such atoms on top, for another dose to remove, so a real film may be less pure, or that solid. In the model all sites are alike, and each fragment and top has the best place that was found, so on this face every site can act as the step's edge, and the terraces have no paths of their own. The precursor's carbon has no sink in the model's main runs, so any that stays shuts the face, and limits the growth by assumption. A lack of deposition by the precursor alone, or a window's upper end, is therefore no sign that it's stable. In the other limit, if its carbon can also become graphite with no barrier, which may be too easy, the precursor alone first goes on depositing at 150 °C in rev-vdW-DF2. Only bare C atoms and chains become graphite, so any other fragments can jam the face, and delay that by over 100 K. RhO2 leaves as fast as its vapour pressure in the model allows at 350 to 425 °C in RPBE. That rate is an upper bound, and the pressure can be several powers of ten off, so any etching, onset or end of growth there is unsure. Up to 400 °C the film is etched as RhO2 in only some functionals (375 to 400 °C in RPBE), so that may be their error. At 375 °C that gas's vapour pressure is about 1e-17 Pa in rev-vdW-DF2, 1e-23 Pa in r²SCAN+rVV10, 1e-18 Pa in optB88-vdW and 1e-5 Pa in RPBE. In rev-vdW-DF2 at 75 to 150 and 325 to 650 °C the cycles leave over 1.5 units of adsorbed oxide on each nm². It's crowded by its footprint, a rough rule on which the growth can depend strongly. Near or below the simulated amounts of C* and O*, DFT's layers rebuild the face or react, so their saturation is unsure, and a real face may go on reacting.", "rev-vdW-DF2": 398.0, "r²SCAN+rVV10": 398.0, "optB88-vdW": 373.0}, {"member": "Rh(C2H4)2Cp", "note": "With shared crowding, 673 K. The cycles already deposit from 423 K in rev-vdW-DF2 (solid RhO2), 448 K in r²SCAN+rVV10 (solid Rh2O3) and 448 K in optB88-vdW (solid RhO2), and only the favouring of that solid keeps this from counting. How much of it would form wasn't calculated. At 300 °C rev-vdW-DF2 favours solid C after Rh(C2H4)2Cp, by 0.97 eV an atom; and RhO2 after O2, by 0.44 eV an atom. The model keeps such atoms on top, for another dose to remove, so a real film may be less pure, or that solid. In the model all sites are alike, and each fragment and top has the best place that was found, so on this face every site can act as the step's edge, and the terraces have no paths of their own. As the precursor lands, a ligand already lets go of much of its hold on the metal, so its binding includes that, and its first barriers aren't those of the whole molecule. Whether a search finds such a form is partly chance, and can make similar precursors' binding differ by over 2 eV. The precursor's carbon has no sink in the model's main runs, so any that stays shuts the face, and limits the growth by assumption. A lack of deposition by the precursor alone, or a window's upper end, is therefore no sign that it's stable. In the other limit, if its carbon can also become graphite with no barrier, which may be too easy, the precursor alone first goes on depositing at 325 °C in rev-vdW-DF2. Only bare C atoms and chains become graphite, so any other fragments can jam the face, and delay that by over 100 K. RhO2 leaves as fast as its vapour pressure in the model allows at 350 to 425 °C in RPBE. That rate is an upper bound, and the pressure can be several powers of ten off, so any etching, onset or end of growth there is unsure. At 200 °C in r²SCAN+rVV10; 175 °C in optB88-vdW the cycles don't settle, but swing, and their mean is given. Such swings need the model's uniform layer, and may not be real. Up to 400 °C the film is etched as RhO2 in only some functionals (400 °C in RPBE), so that may be their error. At 400 °C that gas's vapour pressure is about 1e-16 Pa in rev-vdW-DF2, 1e-21 Pa in r²SCAN+rVV10, 1e-17 Pa in optB88-vdW and 1e-4 Pa in RPBE. In rev-vdW-DF2 at 75 and 325 to 650 °C the cycles leave over 1.5 units of adsorbed oxide on each nm². It's crowded by its footprint, a rough rule on which the growth can depend strongly. Near or below the simulated amounts of O*, DFT's layers rebuild the face or react, so their saturation is unsure, and a real face may go on reacting.", "rev-vdW-DF2": 473.0, "r²SCAN+rVV10": 473.0, "optB88-vdW": 473.0, "RPBE": 448.0}, {"member": "Rh(CH2CHCH2)(CO)2", "note": "With shared crowding, none. The cycles already deposit from 473 K in rev-vdW-DF2 (solid RhO2), 473 K in optB88-vdW (solid RhO2) and 448 K in RPBE (solid C), and only the favouring of that solid keeps this from counting. How much of it would form wasn't calculated. At 350 °C rev-vdW-DF2 favours solid C after Rh(CH2CHCH2)(CO)2, by 1.16 eV an atom; and RhO2 after O2, by 0.39 eV an atom. The model keeps such atoms on top, for another dose to remove, so a real film may be less pure, or that solid. In the model all sites are alike, and each fragment and top has the best place that was found, so on this face every site can act as the step's edge, and the terraces have no paths of their own. As the precursor lands, a ligand already lets go of much of its hold on the metal, so its binding includes that, and its first barriers aren't those of the whole molecule. Whether a search finds such a form is partly chance, and can make similar precursors' binding differ by over 2 eV. The precursor's carbon has no sink in the model's main runs, so any that stays shuts the face, and limits the growth by assumption. A lack of deposition by the precursor alone, or a window's upper end, is therefore no sign that it's stable. In the other limit, if its carbon can also become graphite with no barrier, which may be too easy, the precursor alone first goes on depositing at 200 °C in rev-vdW-DF2. Only bare C atoms and chains become graphite, so any other fragments can jam the face, and delay that by over 100 K. RhO2 leaves as fast as its vapour pressure in the model allows at 350 to 425 °C in RPBE. That rate is an upper bound, and the pressure can be several powers of ten off, so any etching, onset or end of growth there is unsure. Growth counts as self-limited at 325 to 425 °C in RPBE, though it's unlimited at a lower temperature. Only thresholds tell the two apart, so it may still rise in step with the dose. At 200 °C in optB88-vdW the cycles don't settle, but swing, and their mean is given. Such swings need the model's uniform layer, and may not be real. In rev-vdW-DF2 at 50 to 75 and 325 to 650 °C the cycles leave over 1.5 units of adsorbed oxide on each nm². It's crowded by its footprint, a rough rule on which the growth can depend strongly. Near or below the simulated amounts of O*, DFT's layers rebuild the face or react, so their saturation is unsure, and a real face may go on reacting.", "rev-vdW-DF2": 548.0, "r²SCAN+rVV10": 423.0, "optB88-vdW": 573.0, "RPBE": 473.0}, {"member": "Rh(CH2CHCH2)3", "note": "With shared crowding, 648 K. The cycles already deposit from 498 K in rev-vdW-DF2 (solid RhO2), 498 K in r²SCAN+rVV10 (solid Rh2O3) and 523 K in optB88-vdW (solid RhO2), and only the favouring of that solid keeps this from counting. How much of it would form wasn't calculated. At 350 °C rev-vdW-DF2 favours solid C after Rh(CH2CHCH2)3, by 1.08 eV an atom; and RhO2 after O2, by 0.39 eV an atom. The model keeps such atoms on top, for another dose to remove, so a real film may be less pure, or that solid. In the model all sites are alike, and each fragment and top has the best place that was found, so on this face every site can act as the step's edge, and the terraces have no paths of their own. As the precursor lands, a ligand already lets go of much of its hold on the metal, so its binding includes that, and its first barriers aren't those of the whole molecule. Whether a search finds such a form is partly chance, and can make similar precursors' binding differ by over 2 eV. The precursor's carbon has no sink in the model's main runs, so any that stays shuts the face, and limits the growth by assumption. A lack of deposition by the precursor alone, or a window's upper end, is therefore no sign that it's stable. In the other limit, if its carbon can also become graphite with no barrier, which may be too easy, the precursor alone first goes on depositing at 225 °C in rev-vdW-DF2. Only bare C atoms and chains become graphite, so any other fragments can jam the face, and delay that by over 100 K. RhO2 leaves as fast as its vapour pressure in the model allows at 350 to 425 °C in RPBE. That rate is an upper bound, and the pressure can be several powers of ten off, so any etching, onset or end of growth there is unsure. In rev-vdW-DF2 at 50 to 75 and 325 to 650 °C the cycles leave over 1.5 units of adsorbed oxide on each nm². It's crowded by its footprint, a rough rule on which the growth can depend strongly. Near or below the simulated amounts of O*, DFT's layers rebuild the face or react, so their saturation is unsure, and a real face may go on reacting.", "rev-vdW-DF2": 548.0, "r²SCAN+rVV10": 523.0, "optB88-vdW": 573.0, "RPBE": 448.0}, {"member": "Rh(CH2CHCHCH2)Cp", "note": "With shared crowding, 648 K. The cycles already deposit from 623 K in r²SCAN+rVV10 (solid Rh2O3) and 423 K in RPBE (solid C), and only the favouring of that solid keeps this from counting. How much of it would form wasn't calculated. At 350 °C rev-vdW-DF2 favours solid C after Rh(CH2CHCHCH2)Cp, by 0.60 eV an atom; and RhO2 after O2, by 0.39 eV an atom. The model keeps such atoms on top, for another dose to remove, so a real film may be less pure, or that solid. In the model all sites are alike, and each fragment and top has the best place that was found, so on this face every site can act as the step's edge, and the terraces have no paths of their own. As the precursor lands, a ligand already lets go of much of its hold on the metal, so its binding includes that, and its first barriers aren't those of the whole molecule. Whether a search finds such a form is partly chance, and can make similar precursors' binding differ by over 2 eV. The precursor's carbon has no sink in the model's main runs, so any that stays shuts the face, and limits the growth by assumption. A lack of deposition by the precursor alone, or a window's upper end, is therefore no sign that it's stable. In the other limit, if its carbon can also become graphite with no barrier, which may be too easy, the precursor alone first goes on depositing at 325 °C in rev-vdW-DF2. Only bare C atoms and chains become graphite, so any other fragments can jam the face, and delay that by over 100 K. RhO2 leaves as fast as its vapour pressure in the model allows at 350 to 425 °C in RPBE. That rate is an upper bound, and the pressure can be several powers of ten off, so any etching, onset or end of growth there is unsure. In rev-vdW-DF2 at 50 to 75 and 325 to 650 °C the cycles leave over 1.5 units of adsorbed oxide on each nm². It's crowded by its footprint, a rough rule on which the growth can depend strongly. Near or below the simulated amounts of O*, DFT's layers rebuild the face or react, so their saturation is unsure, and a real face may go on reacting.", "rev-vdW-DF2": 548.0, "r²SCAN+rVV10": 673.0, "optB88-vdW": 548.0, "RPBE": 448.0}, {"member": "Rh(EtCp)(chd)", "note": "With shared crowding, 623 K. The cycles already deposit from 323 K in RPBE (solid C), and only the favouring of that solid keeps this from counting. How much of it would form wasn't calculated. At 275 °C rev-vdW-DF2 favours solid C after Rh(EtCp)(chd), by 0.60 eV an atom; and RhO2 after O2, by 0.46 eV an atom. The model keeps such atoms on top, for another dose to remove, so a real film may be less pure, or that solid. At 100 to 175 °C in RPBE the deposit rises in step with the precursor's dose, though the precursor alone deposits almost nothing. That run has only the shared steps, and may crowd the precursor's own O, N or Si differently, so either result may be false. In the model all sites are alike, and each fragment and top has the best place that was found, so on this face every site can act as the step's edge, and the terraces have no paths of their own. As the precursor lands, a ligand already lets go of much of its hold on the metal, so its binding includes that, and its first barriers aren't those of the whole molecule. Whether a search finds such a form is partly chance, and can make similar precursors' binding differ by over 2 eV. The precursor's carbon has no sink in the model's main runs, so any that stays shuts the face, and limits the growth by assumption. A lack of deposition by the precursor alone, or a window's upper end, is therefore no sign that it's stable. In the other limit, if its carbon can also become graphite with no barrier, which may be too easy, the precursor alone first goes on depositing at 275 °C in rev-vdW-DF2. Only bare C atoms and chains become graphite, so any other fragments can jam the face, and delay that by over 100 K. RhO2 leaves as fast as its vapour pressure in the model allows at 350 to 425 °C in RPBE. That rate is an upper bound, and the pressure can be several powers of ten off, so any etching, onset or end of growth there is unsure. At 150 °C in rev-vdW-DF2 the cycles don't settle, but swing, and their mean is given. Such swings need the model's uniform layer, and may not be real. In rev-vdW-DF2 at 50 to 75, 150 and 325 to 650 °C the cycles leave over 1.5 units of adsorbed oxide on each nm². It's crowded by its footprint, a rough rule on which the growth can depend strongly. Near or below the simulated amounts of O*, DFT's layers rebuild the face or react, so their saturation is unsure, and a real face may go on reacting.", "rev-vdW-DF2": 423.0, "r²SCAN+rVV10": 473.0, "optB88-vdW": 448.0, "RPBE": 373.0}, {"member": "Rh(EtCp)(cod)", "note": "None up to 923 K in RPBE. With shared crowding, 623 K. At 300 °C rev-vdW-DF2 favours solid C after Rh(EtCp)(cod), by 0.72 eV an atom; and RhO2 after O2, by 0.44 eV an atom. The model keeps such atoms on top, for another dose to remove, so a real film may be less pure, or that solid. Its outcome depends on steps whose tops weren't found. In the model all sites are alike, and each fragment and top has the best place that was found, so on this face every site can act as the step's edge, and the terraces have no paths of their own. As the precursor lands, a ligand already lets go of much of its hold on the metal, so its binding includes that, and its first barriers aren't those of the whole molecule. Whether a search finds such a form is partly chance, and can make similar precursors' binding differ by over 2 eV. The precursor's carbon has no sink in the model's main runs, so any that stays shuts the face, and limits the growth by assumption. A lack of deposition by the precursor alone, or a window's upper end, is therefore no sign that it's stable. In the other limit, if its carbon can also become graphite with no barrier, which may be too easy, the precursor alone first goes on depositing at 275 °C in rev-vdW-DF2. Only bare C atoms and chains become graphite, so any other fragments can jam the face, and delay that by over 100 K. RhO2 leaves as fast as its vapour pressure in the model allows at 350 to 425 °C in RPBE. That rate is an upper bound, and the pressure can be several powers of ten off, so any etching, onset or end of growth there is unsure. Up to 400 °C the film is etched as RhO2 in only some functionals (375 to 400 °C in RPBE), so that may be their error. At 375 °C that gas's vapour pressure is about 1e-17 Pa in rev-vdW-DF2, 1e-23 Pa in r²SCAN+rVV10, 1e-18 Pa in optB88-vdW and 1e-5 Pa in RPBE. In rev-vdW-DF2 at 50 to 75 and 325 to 650 °C the cycles leave over 1.5 units of adsorbed oxide on each nm². It's crowded by its footprint, a rough rule on which the growth can depend strongly. Near or below the simulated amounts of O*, DFT's layers rebuild the face or react, so their saturation is unsure, and a real face may go on reacting.", "rev-vdW-DF2": 473.0, "r²SCAN+rVV10": 473.0, "optB88-vdW": 473.0}, {"member": "Rh(MeCp)(chd)", "note": "None up to 923 K in RPBE. With shared crowding, 673 K. The cycles already deposit from 323 K in rev-vdW-DF2 (solid C) and 323 K in optB88-vdW (solid C), and only the favouring of that solid keeps this from counting. How much of it would form wasn't calculated. At 275 °C rev-vdW-DF2 favours solid C after Rh(MeCp)(chd), by 0.32 eV an atom; and RhO2 after O2, by 0.46 eV an atom. The model keeps such atoms on top, for another dose to remove, so a real film may be less pure, or that solid. In the model all sites are alike, and each fragment and top has the best place that was found, so on this face every site can act as the step's edge, and the terraces have no paths of their own. As the precursor lands, a ligand already lets go of much of its hold on the metal, so its binding includes that, and its first barriers aren't those of the whole molecule. Whether a search finds such a form is partly chance, and can make similar precursors' binding differ by over 2 eV. The precursor's carbon has no sink in the model's main runs, so any that stays shuts the face, and limits the growth by assumption. A lack of deposition by the precursor alone, or a window's upper end, is therefore no sign that it's stable. In the other limit, if its carbon can also become graphite with no barrier, which may be too easy, the precursor alone first goes on depositing at 100 °C in rev-vdW-DF2. Only bare C atoms and chains become graphite, so any other fragments can jam the face, and delay that by over 100 K. RhO2 leaves as fast as its vapour pressure in the model allows at 350 to 425 °C in RPBE. That rate is an upper bound, and the pressure can be several powers of ten off, so any etching, onset or end of growth there is unsure. Growth counts as self-limited at 275 to 300 and 375 to 550 °C in optB88-vdW, though it's unlimited at a lower temperature. Only thresholds tell the two apart, so it may still rise in step with the dose. Growth counts as self-limited at 375 to 450 °C in rev-vdW-DF2, but may not be saturated, since at up to 100 K less the deposit rises steeply with a longer dose. At 50 to 75 °C in rev-vdW-DF2; 50 °C in optB88-vdW the cycles don't settle, but swing, and their mean is given. Such swings need the model's uniform layer, and may not be real. Up to 400 °C the film is etched as RhO2 in only some functionals (375 to 400 °C in RPBE), so that may be their error. At 375 °C that gas's vapour pressure is about 1e-17 Pa in rev-vdW-DF2, 1e-23 Pa in r²SCAN+rVV10, 1e-18 Pa in optB88-vdW and 1e-5 Pa in RPBE. In rev-vdW-DF2 at 50 to 100 and 325 to 650 °C the cycles leave over 1.5 units of adsorbed oxide on each nm². It's crowded by its footprint, a rough rule on which the growth can depend strongly. Near or below the simulated amounts of O*, DFT's layers rebuild the face or react, so their saturation is unsure, and a real face may go on reacting.", "rev-vdW-DF2": 373.0, "r²SCAN+rVV10": 473.0, "optB88-vdW": 548.0}, {"member": "Rh(acac)(CO)2", "note": "With shared crowding, 673 K. The cycles already deposit from 348 K in rev-vdW-DF2 (solid C), 348 K in optB88-vdW (solid C) and 373 K in RPBE (solid C), and only the favouring of that solid keeps this from counting. How much of it would form wasn't calculated. At 275 °C rev-vdW-DF2 favours solid C after Rh(acac)(CO)2, by 1.05 eV an atom; and RhO2 after O2, by 0.46 eV an atom. The model keeps such atoms on top, for another dose to remove, so a real film may be less pure, or that solid. In the model all sites are alike, and each fragment and top has the best place that was found, so on this face every site can act as the step's edge, and the terraces have no paths of their own. As the precursor lands, a ligand already lets go of much of its hold on the metal, so its binding includes that, and its first barriers aren't those of the whole molecule. Whether a search finds such a form is partly chance, and can make similar precursors' binding differ by over 2 eV. The precursor's carbon has no sink in the model's main runs, so any that stays shuts the face, and limits the growth by assumption. A lack of deposition by the precursor alone, or a window's upper end, is therefore no sign that it's stable. In the other limit, if its carbon can also become graphite with no barrier, which may be too easy, the precursor alone first goes on depositing at 125 °C in rev-vdW-DF2. Only bare C atoms and chains become graphite, so any other fragments can jam the face, and delay that by over 100 K. RhO2 leaves as fast as its vapour pressure in the model allows at 350 to 425 °C in RPBE. That rate is an upper bound, and the pressure can be several powers of ten off, so any etching, onset or end of growth there is unsure. In rev-vdW-DF2 at 50 to 150 and 325 to 650 °C the cycles leave over 1.5 units of adsorbed oxide on each nm². It's crowded by its footprint, a rough rule on which the growth can depend strongly. Near or below the simulated amounts of C* and O*, DFT's layers rebuild the face or react, so their saturation is unsure, and a real face may go on reacting.", "rev-vdW-DF2": 423.0, "r²SCAN+rVV10": 423.0, "optB88-vdW": 398.0, "RPBE": 423.0}, {"member": "Rh(acac)(cod)", "note": "With shared crowding, 673 K. The cycles already deposit from 473 K in optB88-vdW (solid RhO2), and only the favouring of that solid keeps this from counting. How much of it would form wasn't calculated. At 300 °C rev-vdW-DF2 favours solid C after Rh(acac)(cod), by 1.04 eV an atom; and RhO2 after O2, by 0.44 eV an atom. The model keeps such atoms on top, for another dose to remove, so a real film may be less pure, or that solid. In the model all sites are alike, and each fragment and top has the best place that was found, so on this face every site can act as the step's edge, and the terraces have no paths of their own. As the precursor lands, a ligand already lets go of much of its hold on the metal, so its binding includes that, and its first barriers aren't those of the whole molecule. Whether a search finds such a form is partly chance, and can make similar precursors' binding differ by over 2 eV. The precursor's carbon has no sink in the model's main runs, so any that stays shuts the face, and limits the growth by assumption. A lack of deposition by the precursor alone, or a window's upper end, is therefore no sign that it's stable. In the other limit, if its carbon can also become graphite with no barrier, which may be too easy, the precursor alone first goes on depositing at 275 °C in rev-vdW-DF2. Only bare C atoms and chains become graphite, so any other fragments can jam the face, and delay that by over 100 K. RhO2 leaves as fast as its vapour pressure in the model allows at 350 to 425 °C in RPBE. That rate is an upper bound, and the pressure can be several powers of ten off, so any etching, onset or end of growth there is unsure. Up to 400 °C the film is etched as RhO2 in only some functionals (400 °C in RPBE), so that may be their error. At 400 °C that gas's vapour pressure is about 1e-16 Pa in rev-vdW-DF2, 1e-21 Pa in r²SCAN+rVV10, 1e-17 Pa in optB88-vdW and 1e-4 Pa in RPBE. In rev-vdW-DF2 at 75 to 100, 150 and 325 to 650 °C the cycles leave over 1.5 units of adsorbed oxide on each nm². It's crowded by its footprint, a rough rule on which the growth can depend strongly. Near or below the simulated amounts of O*, DFT's layers rebuild the face or react, so their saturation is unsure, and a real face may go on reacting.", "rev-vdW-DF2": 423.0, "r²SCAN+rVV10": 448.0, "optB88-vdW": 498.0, "RPBE": 548.0}, {"member": "Rh(acac)3", "note": "None up to 923 K in RPBE. With shared crowding, 923 K. The cycles already deposit from 373 K in optB88-vdW (solid C), and only the favouring of that solid keeps this from counting. How much of it would form wasn't calculated. At 275 °C rev-vdW-DF2 favours solid C after Rh(acac)3, by 0.66 eV an atom; and RhO2 after O2, by 0.46 eV an atom. The model keeps such atoms on top, for another dose to remove, so a real film may be less pure, or that solid. In the model all sites are alike, and each fragment and top has the best place that was found, so on this face every site can act as the step's edge, and the terraces have no paths of their own. The precursor's carbon has no sink in the model's main runs, so any that stays shuts the face, and limits the growth by assumption. A lack of deposition by the precursor alone, or a window's upper end, is therefore no sign that it's stable. In the other limit, if its carbon can also become graphite with no barrier, which may be too easy, the precursor alone first goes on depositing at 200 °C in rev-vdW-DF2. Only bare C atoms and chains become graphite, so any other fragments can jam the face, and delay that by over 100 K. RhO2 leaves as fast as its vapour pressure in the model allows at 350 to 425 °C in RPBE. That rate is an upper bound, and the pressure can be several powers of ten off, so any etching, onset or end of growth there is unsure. Up to 400 °C the film is etched as RhO2 in only some functionals (375 to 400 °C in RPBE), so that may be their error. At 375 °C that gas's vapour pressure is about 1e-17 Pa in rev-vdW-DF2, 1e-23 Pa in r²SCAN+rVV10, 1e-18 Pa in optB88-vdW and 1e-5 Pa in RPBE. In rev-vdW-DF2 at 75 to 150 and 325 to 650 °C the cycles leave over 1.5 units of adsorbed oxide on each nm². It's crowded by its footprint, a rough rule on which the growth can depend strongly. Near or below the simulated amounts of C* and O*, DFT's layers rebuild the face or react, so their saturation is unsure, and a real face may go on reacting.", "rev-vdW-DF2": 373.0, "r²SCAN+rVV10": 448.0, "optB88-vdW": 398.0}, {"member": "Rh(cod)Cp", "note": "None up to 923 K in RPBE. With shared crowding, 673 K. The cycles already deposit from 473 K in rev-vdW-DF2 (solid RhO2), and only the favouring of that solid keeps this from counting. How much of it would form wasn't calculated. At 325 °C rev-vdW-DF2 favours solid C after Rh(cod)Cp, by 0.89 eV an atom; and RhO2 after O2, by 0.41 eV an atom. The model keeps such atoms on top, for another dose to remove, so a real film may be less pure, or that solid. Its outcome depends on steps whose tops weren't found. In the model all sites are alike, and each fragment and top has the best place that was found, so on this face every site can act as the step's edge, and the terraces have no paths of their own. As the precursor lands, a ligand already lets go of much of its hold on the metal, so its binding includes that, and its first barriers aren't those of the whole molecule. Whether a search finds such a form is partly chance, and can make similar precursors' binding differ by over 2 eV. The precursor's carbon has no sink in the model's main runs, so any that stays shuts the face, and limits the growth by assumption. A lack of deposition by the precursor alone, or a window's upper end, is therefore no sign that it's stable. In the other limit, if its carbon can also become graphite with no barrier, which may be too easy, the precursor alone first goes on depositing at 300 °C in rev-vdW-DF2. Only bare C atoms and chains become graphite, so any other fragments can jam the face, and delay that by over 100 K. RhO2 leaves as fast as its vapour pressure in the model allows at 350 to 425 °C in RPBE. That rate is an upper bound, and the pressure can be several powers of ten off, so any etching, onset or end of growth there is unsure. At 200 °C in optB88-vdW; 200 °C in RPBE the cycles don't settle, but swing, and their mean is given. Such swings need the model's uniform layer, and may not be real. Up to 400 °C the film is etched as RhO2 in only some functionals (375 to 400 °C in RPBE), so that may be their error. At 375 °C that gas's vapour pressure is about 1e-17 Pa in rev-vdW-DF2, 1e-23 Pa in r²SCAN+rVV10, 1e-18 Pa in optB88-vdW and 1e-5 Pa in RPBE. In rev-vdW-DF2 at 50 to 75 and 325 to 650 °C the cycles leave over 1.5 units of adsorbed oxide on each nm². It's crowded by its footprint, a rough rule on which the growth can depend strongly. Near or below the simulated amounts of O*, DFT's layers rebuild the face or react, so their saturation is unsure, and a real face may go on reacting.", "rev-vdW-DF2": 498.0, "r²SCAN+rVV10": 473.0, "optB88-vdW": 473.0}, {"member": "Rh(hfac)(CO)2", "note": "None up to 923 K in RPBE. With shared crowding, 698 K. At 525 °C rev-vdW-DF2 favours solid C after Rh(hfac)(CO)2, by 0.46 eV an atom; and RhO2 after O2, by 0.25 eV an atom. The model keeps such atoms on top, for another dose to remove, so a real film may be less pure, or that solid. In the model all sites are alike, and each fragment and top has the best place that was found, so on this face every site can act as the step's edge, and the terraces have no paths of their own. As the precursor lands, a ligand already lets go of much of its hold on the metal, so its binding includes that, and its first barriers aren't those of the whole molecule. Whether a search finds such a form is partly chance, and can make similar precursors' binding differ by over 2 eV. The precursor's carbon has no sink in the model's main runs, so any that stays shuts the face, and limits the growth by assumption. A lack of deposition by the precursor alone, or a window's upper end, is therefore no sign that it's stable. In the other limit, if its carbon can also become graphite with no barrier, which may be too easy, the precursor alone still stops up to 650 °C in rev-vdW-DF2. Other residues, or fragments that don't reach bare C, can still shut the face, so that is no sign of stability either. RhO2 leaves as fast as its vapour pressure in the model allows at 350 to 425 °C in RPBE. That rate is an upper bound, and the pressure can be several powers of ten off, so any etching, onset or end of growth there is unsure. Up to 400 °C the film is etched as RhO2 in only some functionals (375 to 400 °C in RPBE), so that may be their error. At 375 °C that gas's vapour pressure is about 1e-17 Pa in rev-vdW-DF2, 1e-23 Pa in r²SCAN+rVV10, 1e-18 Pa in optB88-vdW and 1e-5 Pa in RPBE. In rev-vdW-DF2 at 50 to 75 and 325 to 650 °C the cycles leave over 1.5 units of adsorbed oxide on each nm². It's crowded by its footprint, a rough rule on which the growth can depend strongly. Near or below the simulated amounts of O*, DFT's layers rebuild the face or react, so their saturation is unsure, and a real face may go on reacting.", "rev-vdW-DF2": 798.0, "r²SCAN+rVV10": 748.0, "optB88-vdW": 823.0}, {"member": "RhCp(CO)2", "note": "With shared crowding, 623 K. The cycles already deposit from 423 K in rev-vdW-DF2 (solid RhO2), 448 K in r²SCAN+rVV10 (solid Rh2O3), 448 K in optB88-vdW (solid RhO2) and 398 K in RPBE (solid C), and only the favouring of that solid keeps this from counting. How much of it would form wasn't calculated. At 300 °C rev-vdW-DF2 favours solid C after RhCp(CO)2, by 1.30 eV an atom; and RhO2 after O2, by 0.44 eV an atom. The model keeps such atoms on top, for another dose to remove, so a real film may be less pure, or that solid. In the model all sites are alike, and each fragment and top has the best place that was found, so on this face every site can act as the step's edge, and the terraces have no paths of their own. As the precursor lands, a ligand already lets go of much of its hold on the metal, so its binding includes that, and its first barriers aren't those of the whole molecule. Whether a search finds such a form is partly chance, and can make similar precursors' binding differ by over 2 eV. The precursor's carbon has no sink in the model's main runs, so any that stays shuts the face, and limits the growth by assumption. A lack of deposition by the precursor alone, or a window's upper end, is therefore no sign that it's stable. In the other limit, if its carbon can also become graphite with no barrier, which may be too easy, the precursor alone first goes on depositing at 350 °C in rev-vdW-DF2. Only bare C atoms and chains become graphite, so any other fragments can jam the face, and delay that by over 100 K. RhO2 leaves as fast as its vapour pressure in the model allows at 350 to 425 °C in RPBE. That rate is an upper bound, and the pressure can be several powers of ten off, so any etching, onset or end of growth there is unsure. In rev-vdW-DF2 at 50 to 75 and 325 to 650 °C the cycles leave over 1.5 units of adsorbed oxide on each nm². It's crowded by its footprint, a rough rule on which the growth can depend strongly. Near or below the simulated amounts of O*, DFT's layers rebuild the face or react, so their saturation is unsure, and a real face may go on reacting.", "rev-vdW-DF2": 473.0, "r²SCAN+rVV10": 473.0, "optB88-vdW": 473.0, "RPBE": 473.0}, {"member": "[RhCl(CO)2]2", "note": "At 300 °C rev-vdW-DF2 favours solid RhO2 after O2, by 0.44 eV an atom. The model keeps such atoms on top, for another dose to remove, so a real film may be less pure, or that solid. In the model all sites are alike, and each fragment and top has the best place that was found, so on this face every site can act as the step's edge, and the terraces have no paths of their own. The precursor's carbon has no sink in the model's main runs, so any that stays shuts the face, and limits the growth by assumption. A lack of deposition by the precursor alone, or a window's upper end, is therefore no sign that it's stable. In the other limit, if its carbon can also become graphite with no barrier, which may be too easy, the precursor alone first goes on depositing at 175 °C in rev-vdW-DF2. Only bare C atoms and chains become graphite, so any other fragments can jam the face, and delay that by over 100 K. RhCl3 (which is assumed to be as volatile as RhI3) or RhO2 leaves as fast as its vapour pressure in the model allows at 475 to 575 °C in rev-vdW-DF2; 550 to 650 °C in r²SCAN+rVV10; 525 to 650 °C in optB88-vdW; 350 to 425 °C in RPBE. That rate is an upper bound, and the pressure can be several powers of ten off, so any etching, onset or end of growth there is unsure. At 125 °C in RPBE the face grows under a layer of RhCl3*, whose volatility is assumed and whose size is rough, so that growth may be false. In rev-vdW-DF2 at 325 to 650 °C the cycles leave over 1.5 units of adsorbed oxide on each nm². It's crowded by its footprint, a rough rule on which the growth can depend strongly. Near or below the simulated amounts of O*, DFT's layers rebuild the face or react, so their saturation is unsure, and a real face may go on reacting.", "rev-vdW-DF2": 573.0, "r²SCAN+rVV10": 548.0, "optB88-vdW": 598.0, "RPBE": 398.0}, {"member": "[RhCl(PF3)2]2", "note": "The cycles already deposit from 648 K in rev-vdW-DF2 (solid RhO2), 723 K in r²SCAN+rVV10 (solid Rh2O3) and 648 K in optB88-vdW (solid RhO2), and only the favouring of that solid keeps this from counting. How much of it would form wasn't calculated. In the model all sites are alike, and each fragment and top has the best place that was found, so on this face every site can act as the step's edge, and the terraces have no paths of their own. RhCl3 (which is assumed to be as volatile as RhI3) or RhO2 leaves as fast as its vapour pressure in the model allows at 550 to 625 °C in r²SCAN+rVV10; 525 to 550 °C in optB88-vdW; 350 to 425 °C in RPBE. That rate is an upper bound, and the pressure can be several powers of ten off, so any etching, onset or end of growth there is unsure. Up to 400 °C the film is etched as RhO2 in only some functionals (375 to 400 °C in RPBE), so that may be their error. At 375 °C that gas's vapour pressure is about 1e-17 Pa in rev-vdW-DF2, 1e-23 Pa in r²SCAN+rVV10, 1e-18 Pa in optB88-vdW and 1e-5 Pa in RPBE. In rev-vdW-DF2 at 75 and 325 to 650 °C the cycles leave over 1.5 units of adsorbed oxide on each nm². It's crowded by its footprint, a rough rule on which the growth can depend strongly. Near or below the simulated amounts of O*, DFT's layers rebuild the face or react, so their saturation is unsure, and a real face may go on reacting.", "rev-vdW-DF2": 698.0, "r²SCAN+rVV10": 748.0, "optB88-vdW": 698.0, "RPBE": 398.0}], "agreement": {"margin": 25.0, "all methods but RPBE": {"on_each_member's_sign": {"agree": 16, "disagree": 0}, "on_each_pair's_order": {"agree": 64, "disagree": 14, "too_close_to_tell": 42}}, "all methods": {"on_each_member's_sign": {"agree": 16, "disagree": 0}, "on_each_pair's_order": {"agree": 41, "disagree": 30, "too_close_to_tell": 49}}, "r²SCAN+rVV10 against rev-vdW-DF2": {"on_each_member's_sign": {"agree": 16, "disagree": 0}, "on_each_pair's_order": {"agree": 66, "disagree": 7, "too_close_to_tell": 47}, "mean_difference": 10.9, "mean_absolute_difference_as_percent_of_the_mean_size": 8.4, "mean_absolute_difference_in_changes_between_members_as_percent_of_their_mean_size": 53.4}, "optB88-vdW against rev-vdW-DF2": {"on_each_member's_sign": {"agree": 16, "disagree": 0}, "on_each_pair's_order": {"agree": 80, "disagree": 7, "too_close_to_tell": 33}, "mean_difference": 20.3, "mean_absolute_difference_as_percent_of_the_mean_size": 5.9, "mean_absolute_difference_in_changes_between_members_as_percent_of_their_mean_size": 36.0}, "RPBE against rev-vdW-DF2": {"on_each_member's_sign": {"agree": 10, "disagree": 0}, "on_each_pair's_order": {"agree": 7, "disagree": 14, "too_close_to_tell": 24}, "mean_difference": -70.0, "mean_absolute_difference_as_percent_of_the_mean_size": 18.5, "mean_absolute_difference_in_changes_between_members_as_percent_of_their_mean_size": 130.3}}}, {"quantity": "the lowest temperature at which the precursor by itself goes on depositing its metal, or a carbide, nitride, oxide or phosphide of it, in K", "methods_and_checks": ["Our own mean-field simulations of thermal ALD on one face of the film, every 25 °C from 50 to 650 °C, with rate constants from plane-wave DFT: rev-vdW-DF2's structures and vibrations, and each functional's single points. Doses are 10 Pa of the precursor for 2 s and 100 Pa of each co-reactant for 10 s. optB88-vdW is close kin to rev-vdW-DF2, and RPBE has no dispersion, which can give a molecule a false barrier to landing. The model has only the film's own surface and buries free carbon only where a quantity says so, so it can miss the decomposition that ends a real window. It assumes that by-products never return, so that an uphill cycle can run, that a dose of Si or B limits itself, and that just one layer of a compound film can react in a cycle, and mixes freely. It also assumes that H and a co-reactant's own species don't crowd the precursor's, though in DFT's layers they do. Many windows rest on that, so a note gives rev-vdW-DF2's value with shared crowding where it differs. Each cycle has its own list of steps, whose choice can change a carbon-bearing precursor's growth hundreds of times, and decide whether there is any. A full layer can jam, since a step's products need their whole size in it, which can give a false lack of growth. Growth can be very sensitive to those sizes: making one residue 7% smaller cut one cycle's a hundredfold, and giving fragments that differ only in H their own sizes, in place of one, moved some onsets by over 200 K, in several functionals alike. Growth counts as the film's where it's near its composition, the precursor doesn't go on depositing with its residues, and no one foreign solid stays favoured, with over one atom a nm² of its foreign elements on the face, through all the doses (in unlimited growth, the precursor's) of the last cycle, or of most of the last ones where they swing. One usually is after some dose, so a real film may be impure. Growth doesn't count as self-limited where a longer dose of the precursor, or of a co-reactant with Al or Zn, was found to raise the deposit steeply, to several layers. All four functionals put every checked deposition from a halide, a carbonyl or RuO4 too far uphill, by about half of its enthalpy's mean size, so a lack of growth, or etching, may be false even where they agree. This model missed our pass mark against published processes (70% of each outcome right, and temperatures within 50 K, better than guessing their median and 75% in order). So did an earlier version, whose cases guided its changes. It ran at its own doses, on flat faces, and is fitted to no case, but wasn't built blind to any. Growth counted, self-limited or not, at any temperature that the paper tried, unless one foreign solid stayed favoured. The figures are rev-vdW-DF2's. Its new cases are too few for a pass. Of 6 processes that grew the metal, it grew it in 3, but all of those are just old cases with one more dose. In 6 that grew an oxide or a nitride, it grew no metal, but nothing else either. For 7 precursors, its temperatures of decomposition were a mean 219 K from the published ones (42% of the absolute temperature; +162 K with its sign), or 120 K (23%; +40 K) if their carbon can become graphite, against 85 K for guessing their median. Many of the published ones are only upper bounds, and one is disputed. On the old cases, which are no test of the changes, it grew the metal in 19 of the 24 that did (RPBE in 4, and rev-vdW-DF2 in 2 if every adsorbate crowds every other), and wrongly in 3 of the 11 that didn't. It was off by 78 K (16%; +58 K) in 18 lowest reported temperatures of growth, against 47 K for guessing, and by 267 K (50%; +255 K) in 8 of decomposition, or 126 K (24%; +37 K) with graphite, against 86 K. Temperatures outside 50 to 650 °C count as those ends, and without graphite 9 of the 15 precursors didn't decompose below 650 °C. Most of the processes that grew the metal burn the ligands of Ru, Rh or Ir, and none confirms the model's growth from a chloride, or of a silicide or an aluminide. The model also missed our pass mark on published processes for Co, Cu, Ni, Pt, W and four nitrides, with no silicide or aluminide among them. They were listed beforehand, but the model was then changed after runs on closely related cycles, and a few weren't calculated. In rev-vdW-DF2 it grew the metal in 13 of 15 that did (7 if every adsorbate crowds every other, and 4 in RPBE), though two of those were only a Cu precursor's own decomposition. The count stayed at 13 until more of nitrogen's steps were added, which made it 14, but that came after these results had been seen, so the gain is no test. It grew the metal in just 2 of 12 more that had been set aside as poorer tests. It grew a conducting nitride in 2 of 10 that did, and only from 450 °C. Of 28 that gave an oxide, another nitride or nothing, it wrongly grew the conductor in 11 (4 with that crowding), and nothing in 14. With O₂ or O₃ as the only co-reactant, all 12 processes of Co, Cu, Ni and W really gave oxides, but it gave the metal in 7. It was off by a mean 122 K (23% of the absolute temperature; +89 K with its sign) in 11 lowest reported temperatures of growth, most of all on the nitrides, against 79 K for guessing their median. In 11 temperatures of decomposition, many only bounds and none on Cu or Ni, it was off by 264 K (51%; +264 K), or 135 K (26%; +84 K) with graphite, against 66 K. Those figures count as 650 °C the 2 that didn't grow below that, and the 7 that didn't decompose (1 with graphite)."], "members": [{"member": "Rh(C2H4)2(acac)", "note": "No temperature can be given in rev-vdW-DF2, r²SCAN+rVV10, optB88-vdW and RPBE. In the model all sites are alike, and each fragment and top has the best place that was found, so on this face every site can act as the step's edge, and the terraces have no paths of their own. The precursor's carbon has no sink in the model's main runs, so any that stays shuts the face, and limits the growth by assumption. A lack of deposition by the precursor alone, or a window's upper end, is therefore no sign that it's stable. In the other limit, if its carbon can also become graphite with no barrier, which may be too easy, the precursor alone first goes on depositing at 150 °C in rev-vdW-DF2. Only bare C atoms and chains become graphite, so any other fragments can jam the face, and delay that by over 100 K. Near or below the simulated amounts of C* and O*, DFT's layers rebuild the face or react, so their saturation is unsure, and a real face may go on reacting."}, {"member": "Rh(C2H4)2Cp", "note": "No temperature can be given in rev-vdW-DF2, r²SCAN+rVV10, optB88-vdW and RPBE. In the model all sites are alike, and each fragment and top has the best place that was found, so on this face every site can act as the step's edge, and the terraces have no paths of their own. As the precursor lands, a ligand already lets go of much of its hold on the metal, so its binding includes that, and its first barriers aren't those of the whole molecule. Whether a search finds such a form is partly chance, and can make similar precursors' binding differ by over 2 eV. The precursor's carbon has no sink in the model's main runs, so any that stays shuts the face, and limits the growth by assumption. A lack of deposition by the precursor alone, or a window's upper end, is therefore no sign that it's stable. In the other limit, if its carbon can also become graphite with no barrier, which may be too easy, the precursor alone first goes on depositing at 325 °C in rev-vdW-DF2. Only bare C atoms and chains become graphite, so any other fragments can jam the face, and delay that by over 100 K."}, {"member": "Rh(CH2CHCH2)(CO)2", "note": "With shared crowding, 523 K. In the model all sites are alike, and each fragment and top has the best place that was found, so on this face every site can act as the step's edge, and the terraces have no paths of their own. As the precursor lands, a ligand already lets go of much of its hold on the metal, so its binding includes that, and its first barriers aren't those of the whole molecule. Whether a search finds such a form is partly chance, and can make similar precursors' binding differ by over 2 eV. The precursor's carbon has no sink in the model's main runs, so any that stays shuts the face, and limits the growth by assumption. A lack of deposition by the precursor alone, or a window's upper end, is therefore no sign that it's stable. In the other limit, if its carbon can also become graphite with no barrier, which may be too easy, the precursor alone first goes on depositing at 200 °C in rev-vdW-DF2. Only bare C atoms and chains become graphite, so any other fragments can jam the face, and delay that by over 100 K. Near or below the simulated amounts of O*, DFT's layers rebuild the face or react, so their saturation is unsure, and a real face may go on reacting.", "rev-vdW-DF2": 723.0, "r²SCAN+rVV10": 748.0, "optB88-vdW": 548.0, "RPBE": 723.0}, {"member": "Rh(CH2CHCH2)3", "note": "No temperature can be given in rev-vdW-DF2, r²SCAN+rVV10, optB88-vdW and RPBE. With shared crowding, 873 K. In the model all sites are alike, and each fragment and top has the best place that was found, so on this face every site can act as the step's edge, and the terraces have no paths of their own. As the precursor lands, a ligand already lets go of much of its hold on the metal, so its binding includes that, and its first barriers aren't those of the whole molecule. Whether a search finds such a form is partly chance, and can make similar precursors' binding differ by over 2 eV. The precursor's carbon has no sink in the model's main runs, so any that stays shuts the face, and limits the growth by assumption. A lack of deposition by the precursor alone, or a window's upper end, is therefore no sign that it's stable. In the other limit, if its carbon can also become graphite with no barrier, which may be too easy, the precursor alone first goes on depositing at 225 °C in rev-vdW-DF2. Only bare C atoms and chains become graphite, so any other fragments can jam the face, and delay that by over 100 K."}, {"member": "Rh(CH2CHCHCH2)Cp", "note": "No temperature can be given in rev-vdW-DF2, r²SCAN+rVV10, optB88-vdW and RPBE. In the model all sites are alike, and each fragment and top has the best place that was found, so on this face every site can act as the step's edge, and the terraces have no paths of their own. As the precursor lands, a ligand already lets go of much of its hold on the metal, so its binding includes that, and its first barriers aren't those of the whole molecule. Whether a search finds such a form is partly chance, and can make similar precursors' binding differ by over 2 eV. The precursor's carbon has no sink in the model's main runs, so any that stays shuts the face, and limits the growth by assumption. A lack of deposition by the precursor alone, or a window's upper end, is therefore no sign that it's stable. In the other limit, if its carbon can also become graphite with no barrier, which may be too easy, the precursor alone first goes on depositing at 325 °C in rev-vdW-DF2. Only bare C atoms and chains become graphite, so any other fragments can jam the face, and delay that by over 100 K."}, {"member": "Rh(EtCp)(chd)", "note": "No temperature can be given in rev-vdW-DF2, r²SCAN+rVV10 and optB88-vdW. Perhaps lower in RPBE. At 100 to 175 °C in RPBE the deposit rises in step with the precursor's dose, though the precursor alone deposits almost nothing. That run has only the shared steps, and may crowd the precursor's own O, N or Si differently, so either result may be false. In the model all sites are alike, and each fragment and top has the best place that was found, so on this face every site can act as the step's edge, and the terraces have no paths of their own. As the precursor lands, a ligand already lets go of much of its hold on the metal, so its binding includes that, and its first barriers aren't those of the whole molecule. Whether a search finds such a form is partly chance, and can make similar precursors' binding differ by over 2 eV. The precursor's carbon has no sink in the model's main runs, so any that stays shuts the face, and limits the growth by assumption. A lack of deposition by the precursor alone, or a window's upper end, is therefore no sign that it's stable. In the other limit, if its carbon can also become graphite with no barrier, which may be too easy, the precursor alone first goes on depositing at 275 °C in rev-vdW-DF2. Only bare C atoms and chains become graphite, so any other fragments can jam the face, and delay that by over 100 K.", "RPBE": 323.0}, {"member": "Rh(EtCp)(cod)", "note": "No temperature can be given in rev-vdW-DF2, r²SCAN+rVV10, optB88-vdW and RPBE. Its outcome depends on steps whose tops weren't found. In the model all sites are alike, and each fragment and top has the best place that was found, so on this face every site can act as the step's edge, and the terraces have no paths of their own. As the precursor lands, a ligand already lets go of much of its hold on the metal, so its binding includes that, and its first barriers aren't those of the whole molecule. Whether a search finds such a form is partly chance, and can make similar precursors' binding differ by over 2 eV. The precursor's carbon has no sink in the model's main runs, so any that stays shuts the face, and limits the growth by assumption. A lack of deposition by the precursor alone, or a window's upper end, is therefore no sign that it's stable. In the other limit, if its carbon can also become graphite with no barrier, which may be too easy, the precursor alone first goes on depositing at 275 °C in rev-vdW-DF2. Only bare C atoms and chains become graphite, so any other fragments can jam the face, and delay that by over 100 K."}, {"member": "Rh(MeCp)(chd)", "note": "No temperature can be given in r²SCAN+rVV10 and RPBE. Perhaps lower in optB88-vdW. With shared crowding, 323 K. In the model all sites are alike, and each fragment and top has the best place that was found, so on this face every site can act as the step's edge, and the terraces have no paths of their own. As the precursor lands, a ligand already lets go of much of its hold on the metal, so its binding includes that, and its first barriers aren't those of the whole molecule. Whether a search finds such a form is partly chance, and can make similar precursors' binding differ by over 2 eV. The precursor's carbon has no sink in the model's main runs, so any that stays shuts the face, and limits the growth by assumption. A lack of deposition by the precursor alone, or a window's upper end, is therefore no sign that it's stable. In the other limit, if its carbon can also become graphite with no barrier, which may be too easy, the precursor alone first goes on depositing at 100 °C in rev-vdW-DF2. Only bare C atoms and chains become graphite, so any other fragments can jam the face, and delay that by over 100 K.", "rev-vdW-DF2": 448.0, "optB88-vdW": 323.0}, {"member": "Rh(acac)(CO)2", "note": "No temperature can be given in rev-vdW-DF2, r²SCAN+rVV10, optB88-vdW and RPBE. In the model all sites are alike, and each fragment and top has the best place that was found, so on this face every site can act as the step's edge, and the terraces have no paths of their own. As the precursor lands, a ligand already lets go of much of its hold on the metal, so its binding includes that, and its first barriers aren't those of the whole molecule. Whether a search finds such a form is partly chance, and can make similar precursors' binding differ by over 2 eV. The precursor's carbon has no sink in the model's main runs, so any that stays shuts the face, and limits the growth by assumption. A lack of deposition by the precursor alone, or a window's upper end, is therefore no sign that it's stable. In the other limit, if its carbon can also become graphite with no barrier, which may be too easy, the precursor alone first goes on depositing at 125 °C in rev-vdW-DF2. Only bare C atoms and chains become graphite, so any other fragments can jam the face, and delay that by over 100 K. Near or below the simulated amounts of C* and O*, DFT's layers rebuild the face or react, so their saturation is unsure, and a real face may go on reacting."}, {"member": "Rh(acac)(cod)", "note": "No temperature can be given in rev-vdW-DF2, r²SCAN+rVV10, optB88-vdW and RPBE. In the model all sites are alike, and each fragment and top has the best place that was found, so on this face every site can act as the step's edge, and the terraces have no paths of their own. As the precursor lands, a ligand already lets go of much of its hold on the metal, so its binding includes that, and its first barriers aren't those of the whole molecule. Whether a search finds such a form is partly chance, and can make similar precursors' binding differ by over 2 eV. The precursor's carbon has no sink in the model's main runs, so any that stays shuts the face, and limits the growth by assumption. A lack of deposition by the precursor alone, or a window's upper end, is therefore no sign that it's stable. In the other limit, if its carbon can also become graphite with no barrier, which may be too easy, the precursor alone first goes on depositing at 275 °C in rev-vdW-DF2. Only bare C atoms and chains become graphite, so any other fragments can jam the face, and delay that by over 100 K. Near or below the simulated amounts of O*, DFT's layers rebuild the face or react, so their saturation is unsure, and a real face may go on reacting."}, {"member": "Rh(acac)3", "note": "No temperature can be given in rev-vdW-DF2, r²SCAN+rVV10, optB88-vdW and RPBE. In the model all sites are alike, and each fragment and top has the best place that was found, so on this face every site can act as the step's edge, and the terraces have no paths of their own. The precursor's carbon has no sink in the model's main runs, so any that stays shuts the face, and limits the growth by assumption. A lack of deposition by the precursor alone, or a window's upper end, is therefore no sign that it's stable. In the other limit, if its carbon can also become graphite with no barrier, which may be too easy, the precursor alone first goes on depositing at 200 °C in rev-vdW-DF2. Only bare C atoms and chains become graphite, so any other fragments can jam the face, and delay that by over 100 K. Near or below the simulated amounts of C* and O*, DFT's layers rebuild the face or react, so their saturation is unsure, and a real face may go on reacting."}, {"member": "Rh(cod)Cp", "note": "No temperature can be given in rev-vdW-DF2, r²SCAN+rVV10, optB88-vdW and RPBE. Its outcome depends on steps whose tops weren't found. In the model all sites are alike, and each fragment and top has the best place that was found, so on this face every site can act as the step's edge, and the terraces have no paths of their own. As the precursor lands, a ligand already lets go of much of its hold on the metal, so its binding includes that, and its first barriers aren't those of the whole molecule. Whether a search finds such a form is partly chance, and can make similar precursors' binding differ by over 2 eV. The precursor's carbon has no sink in the model's main runs, so any that stays shuts the face, and limits the growth by assumption. A lack of deposition by the precursor alone, or a window's upper end, is therefore no sign that it's stable. In the other limit, if its carbon can also become graphite with no barrier, which may be too easy, the precursor alone first goes on depositing at 300 °C in rev-vdW-DF2. Only bare C atoms and chains become graphite, so any other fragments can jam the face, and delay that by over 100 K."}, {"member": "Rh(hfac)(CO)2", "note": "No temperature can be given in rev-vdW-DF2, r²SCAN+rVV10, optB88-vdW and RPBE. In the model all sites are alike, and each fragment and top has the best place that was found, so on this face every site can act as the step's edge, and the terraces have no paths of their own. As the precursor lands, a ligand already lets go of much of its hold on the metal, so its binding includes that, and its first barriers aren't those of the whole molecule. Whether a search finds such a form is partly chance, and can make similar precursors' binding differ by over 2 eV. The precursor's carbon has no sink in the model's main runs, so any that stays shuts the face, and limits the growth by assumption. A lack of deposition by the precursor alone, or a window's upper end, is therefore no sign that it's stable. In the other limit, if its carbon can also become graphite with no barrier, which may be too easy, the precursor alone still stops up to 650 °C in rev-vdW-DF2. Other residues, or fragments that don't reach bare C, can still shut the face, so that is no sign of stability either. Near or below the simulated amounts of O*, DFT's layers rebuild the face or react, so their saturation is unsure, and a real face may go on reacting."}, {"member": "RhCp(CO)2", "note": "No temperature can be given in rev-vdW-DF2, r²SCAN+rVV10, optB88-vdW and RPBE. With shared crowding, 698 K. In the model all sites are alike, and each fragment and top has the best place that was found, so on this face every site can act as the step's edge, and the terraces have no paths of their own. As the precursor lands, a ligand already lets go of much of its hold on the metal, so its binding includes that, and its first barriers aren't those of the whole molecule. Whether a search finds such a form is partly chance, and can make similar precursors' binding differ by over 2 eV. The precursor's carbon has no sink in the model's main runs, so any that stays shuts the face, and limits the growth by assumption. A lack of deposition by the precursor alone, or a window's upper end, is therefore no sign that it's stable. In the other limit, if its carbon can also become graphite with no barrier, which may be too easy, the precursor alone first goes on depositing at 350 °C in rev-vdW-DF2. Only bare C atoms and chains become graphite, so any other fragments can jam the face, and delay that by over 100 K. Near or below the simulated amounts of O*, DFT's layers rebuild the face or react, so their saturation is unsure, and a real face may go on reacting."}, {"member": "[RhCl(CO)2]2", "note": "In the model all sites are alike, and each fragment and top has the best place that was found, so on this face every site can act as the step's edge, and the terraces have no paths of their own. The precursor's carbon has no sink in the model's main runs, so any that stays shuts the face, and limits the growth by assumption. A lack of deposition by the precursor alone, or a window's upper end, is therefore no sign that it's stable. In the other limit, if its carbon can also become graphite with no barrier, which may be too easy, the precursor alone first goes on depositing at 175 °C in rev-vdW-DF2. Only bare C atoms and chains become graphite, so any other fragments can jam the face, and delay that by over 100 K. RhCl3 (which is assumed to be as volatile as RhI3) leaves as fast as its vapour pressure in the model allows at 475 to 575 °C in rev-vdW-DF2; 550 to 650 °C in r²SCAN+rVV10; 525 to 650 °C in optB88-vdW. That rate is an upper bound, and the pressure can be several powers of ten off, so any etching, onset or end of growth there is unsure. Near or below the simulated amounts of O*, DFT's layers rebuild the face or react, so their saturation is unsure, and a real face may go on reacting.", "rev-vdW-DF2": 448.0, "r²SCAN+rVV10": 498.0, "optB88-vdW": 473.0, "RPBE": 423.0}, {"member": "[RhCl(PF3)2]2", "note": "In the model all sites are alike, and each fragment and top has the best place that was found, so on this face every site can act as the step's edge, and the terraces have no paths of their own. RhCl3 (which is assumed to be as volatile as RhI3) leaves as fast as its vapour pressure in the model allows at 550 to 625 °C in r²SCAN+rVV10; 525 to 550 °C in optB88-vdW. That rate is an upper bound, and the pressure can be several powers of ten off, so any etching, onset or end of growth there is unsure.", "rev-vdW-DF2": 573.0, "r²SCAN+rVV10": 648.0, "optB88-vdW": 573.0, "RPBE": 523.0}], "agreement": {"margin": 25.0, "all methods but RPBE": {"on_each_member's_sign": {"agree": 4, "disagree": 0}, "on_each_pair's_order": {"agree": 4, "disagree": 0, "too_close_to_tell": 2}}, "all methods": {"on_each_member's_sign": {"agree": 4, "disagree": 0}, "on_each_pair's_order": {"agree": 4, "disagree": 0, "too_close_to_tell": 2}}, "optB88-vdW against rev-vdW-DF2": {"on_each_member's_sign": {"agree": 4, "disagree": 0}, "on_each_pair's_order": {"agree": 4, "disagree": 0, "too_close_to_tell": 2}, "mean_difference": -68.8, "mean_absolute_difference_as_percent_of_the_mean_size": 14.8, "mean_absolute_difference_in_changes_between_members_as_percent_of_their_mean_size": 76.3}, "r²SCAN+rVV10 against rev-vdW-DF2": {"on_each_member's_sign": {"agree": 3, "disagree": 0}, "on_each_pair's_order": {"agree": 3, "disagree": 0}, "mean_absolute_difference_as_percent_of_the_mean_size": 8.6, "mean_absolute_difference_in_changes_between_members_as_percent_of_their_mean_size": 18.2}, "RPBE against rev-vdW-DF2": {"on_each_member's_sign": {"agree": 3, "disagree": 0}, "on_each_pair's_order": {"agree": 3, "disagree": 0}, "mean_difference": -25.0, "mean_absolute_difference_as_percent_of_the_mean_size": 4.3, "mean_absolute_difference_in_changes_between_members_as_percent_of_their_mean_size": 18.2}}}, {"quantity": "the lowest temperature at which one dose of the precursor by itself leaves a C atom a nm² in broken ligands, in K", "methods_and_checks": ["Our own mean-field simulations of thermal ALD on one face of the film, every 25 °C from 50 to 650 °C, with rate constants from plane-wave DFT: rev-vdW-DF2's structures and vibrations, and each functional's single points. Doses are 10 Pa of the precursor for 2 s and 100 Pa of each co-reactant for 10 s. optB88-vdW is close kin to rev-vdW-DF2, and RPBE has no dispersion, which can give a molecule a false barrier to landing. The model has only the film's own surface and buries free carbon only where a quantity says so, so it can miss the decomposition that ends a real window. It assumes that by-products never return, so that an uphill cycle can run, that a dose of Si or B limits itself, and that just one layer of a compound film can react in a cycle, and mixes freely. It also assumes that H and a co-reactant's own species don't crowd the precursor's, though in DFT's layers they do. Many windows rest on that, so a note gives rev-vdW-DF2's value with shared crowding where it differs. Each cycle has its own list of steps, whose choice can change a carbon-bearing precursor's growth hundreds of times, and decide whether there is any. A full layer can jam, since a step's products need their whole size in it, which can give a false lack of growth. Growth can be very sensitive to those sizes: making one residue 7% smaller cut one cycle's a hundredfold, and giving fragments that differ only in H their own sizes, in place of one, moved some onsets by over 200 K, in several functionals alike. Growth counts as the film's where it's near its composition, the precursor doesn't go on depositing with its residues, and no one foreign solid stays favoured, with over one atom a nm² of its foreign elements on the face, through all the doses (in unlimited growth, the precursor's) of the last cycle, or of most of the last ones where they swing. One usually is after some dose, so a real film may be impure. Growth doesn't count as self-limited where a longer dose of the precursor, or of a co-reactant with Al or Zn, was found to raise the deposit steeply, to several layers. All four functionals put every checked deposition from a halide, a carbonyl or RuO4 too far uphill, by about half of its enthalpy's mean size, so a lack of growth, or etching, may be false even where they agree. This model missed our pass mark against published processes (70% of each outcome right, and temperatures within 50 K, better than guessing their median and 75% in order). So did an earlier version, whose cases guided its changes. It ran at its own doses, on flat faces, and is fitted to no case, but wasn't built blind to any. Growth counted, self-limited or not, at any temperature that the paper tried, unless one foreign solid stayed favoured. The figures are rev-vdW-DF2's. Its new cases are too few for a pass. Of 6 processes that grew the metal, it grew it in 3, but all of those are just old cases with one more dose. In 6 that grew an oxide or a nitride, it grew no metal, but nothing else either. For 7 precursors, its temperatures of decomposition were a mean 219 K from the published ones (42% of the absolute temperature; +162 K with its sign), or 120 K (23%; +40 K) if their carbon can become graphite, against 85 K for guessing their median. Many of the published ones are only upper bounds, and one is disputed. On the old cases, which are no test of the changes, it grew the metal in 19 of the 24 that did (RPBE in 4, and rev-vdW-DF2 in 2 if every adsorbate crowds every other), and wrongly in 3 of the 11 that didn't. It was off by 78 K (16%; +58 K) in 18 lowest reported temperatures of growth, against 47 K for guessing, and by 267 K (50%; +255 K) in 8 of decomposition, or 126 K (24%; +37 K) with graphite, against 86 K. Temperatures outside 50 to 650 °C count as those ends, and without graphite 9 of the 15 precursors didn't decompose below 650 °C. Most of the processes that grew the metal burn the ligands of Ru, Rh or Ir, and none confirms the model's growth from a chloride, or of a silicide or an aluminide. The model also missed our pass mark on published processes for Co, Cu, Ni, Pt, W and four nitrides, with no silicide or aluminide among them. They were listed beforehand, but the model was then changed after runs on closely related cycles, and a few weren't calculated. In rev-vdW-DF2 it grew the metal in 13 of 15 that did (7 if every adsorbate crowds every other, and 4 in RPBE), though two of those were only a Cu precursor's own decomposition. The count stayed at 13 until more of nitrogen's steps were added, which made it 14, but that came after these results had been seen, so the gain is no test. It grew the metal in just 2 of 12 more that had been set aside as poorer tests. It grew a conducting nitride in 2 of 10 that did, and only from 450 °C. Of 28 that gave an oxide, another nitride or nothing, it wrongly grew the conductor in 11 (4 with that crowding), and nothing in 14. With O₂ or O₃ as the only co-reactant, all 12 processes of Co, Cu, Ni and W really gave oxides, but it gave the metal in 7. It was off by a mean 122 K (23% of the absolute temperature; +89 K with its sign) in 11 lowest reported temperatures of growth, most of all on the nitrides, against 79 K for guessing their median. In 11 temperatures of decomposition, many only bounds and none on Cu or Ni, it was off by 264 K (51%; +264 K), or 135 K (26%; +84 K) with graphite, against 66 K. Those figures count as 650 °C the 2 that didn't grow below that, and the 7 that didn't decompose (1 with graphite)."], "members": [{"member": "Rh(C2H4)2(acac)", "note": "None up to 923 K in RPBE. Perhaps lower in rev-vdW-DF2, r²SCAN+rVV10 and optB88-vdW. In the model all sites are alike, and each fragment and top has the best place that was found, so on this face every site can act as the step's edge, and the terraces have no paths of their own. The precursor's carbon has no sink in the model's main runs, so any that stays shuts the face, and limits the growth by assumption. A lack of deposition by the precursor alone, or a window's upper end, is therefore no sign that it's stable. In the other limit, if its carbon can also become graphite with no barrier, which may be too easy, the precursor alone first goes on depositing at 150 °C in rev-vdW-DF2. Only bare C atoms and chains become graphite, so any other fragments can jam the face, and delay that by over 100 K. Near or below the simulated amounts of C* and O*, DFT's layers rebuild the face or react, so their saturation is unsure, and a real face may go on reacting.", "rev-vdW-DF2": 323.0, "r²SCAN+rVV10": 323.0, "optB88-vdW": 323.0}, {"member": "Rh(C2H4)2Cp", "note": "Perhaps lower in rev-vdW-DF2, r²SCAN+rVV10, optB88-vdW and RPBE. In the model all sites are alike, and each fragment and top has the best place that was found, so on this face every site can act as the step's edge, and the terraces have no paths of their own. As the precursor lands, a ligand already lets go of much of its hold on the metal, so its binding includes that, and its first barriers aren't those of the whole molecule. Whether a search finds such a form is partly chance, and can make similar precursors' binding differ by over 2 eV. The precursor's carbon has no sink in the model's main runs, so any that stays shuts the face, and limits the growth by assumption. A lack of deposition by the precursor alone, or a window's upper end, is therefore no sign that it's stable. In the other limit, if its carbon can also become graphite with no barrier, which may be too easy, the precursor alone first goes on depositing at 325 °C in rev-vdW-DF2. Only bare C atoms and chains become graphite, so any other fragments can jam the face, and delay that by over 100 K.", "rev-vdW-DF2": 323.0, "r²SCAN+rVV10": 323.0, "optB88-vdW": 323.0, "RPBE": 323.0}, {"member": "Rh(CH2CHCH2)(CO)2", "note": "Perhaps lower in rev-vdW-DF2, r²SCAN+rVV10, optB88-vdW and RPBE. In the model all sites are alike, and each fragment and top has the best place that was found, so on this face every site can act as the step's edge, and the terraces have no paths of their own. As the precursor lands, a ligand already lets go of much of its hold on the metal, so its binding includes that, and its first barriers aren't those of the whole molecule. Whether a search finds such a form is partly chance, and can make similar precursors' binding differ by over 2 eV. The precursor's carbon has no sink in the model's main runs, so any that stays shuts the face, and limits the growth by assumption. A lack of deposition by the precursor alone, or a window's upper end, is therefore no sign that it's stable. In the other limit, if its carbon can also become graphite with no barrier, which may be too easy, the precursor alone first goes on depositing at 200 °C in rev-vdW-DF2. Only bare C atoms and chains become graphite, so any other fragments can jam the face, and delay that by over 100 K. Near or below the simulated amounts of O*, DFT's layers rebuild the face or react, so their saturation is unsure, and a real face may go on reacting.", "rev-vdW-DF2": 323.0, "r²SCAN+rVV10": 323.0, "optB88-vdW": 323.0, "RPBE": 323.0}, {"member": "Rh(CH2CHCH2)3", "note": "Perhaps lower in rev-vdW-DF2, r²SCAN+rVV10, optB88-vdW and RPBE. In the model all sites are alike, and each fragment and top has the best place that was found, so on this face every site can act as the step's edge, and the terraces have no paths of their own. As the precursor lands, a ligand already lets go of much of its hold on the metal, so its binding includes that, and its first barriers aren't those of the whole molecule. Whether a search finds such a form is partly chance, and can make similar precursors' binding differ by over 2 eV. The precursor's carbon has no sink in the model's main runs, so any that stays shuts the face, and limits the growth by assumption. A lack of deposition by the precursor alone, or a window's upper end, is therefore no sign that it's stable. In the other limit, if its carbon can also become graphite with no barrier, which may be too easy, the precursor alone first goes on depositing at 225 °C in rev-vdW-DF2. Only bare C atoms and chains become graphite, so any other fragments can jam the face, and delay that by over 100 K.", "rev-vdW-DF2": 323.0, "r²SCAN+rVV10": 323.0, "optB88-vdW": 323.0, "RPBE": 323.0}, {"member": "Rh(CH2CHCHCH2)Cp", "note": "Perhaps lower in rev-vdW-DF2, r²SCAN+rVV10 and optB88-vdW. In the model all sites are alike, and each fragment and top has the best place that was found, so on this face every site can act as the step's edge, and the terraces have no paths of their own. As the precursor lands, a ligand already lets go of much of its hold on the metal, so its binding includes that, and its first barriers aren't those of the whole molecule. Whether a search finds such a form is partly chance, and can make similar precursors' binding differ by over 2 eV. The precursor's carbon has no sink in the model's main runs, so any that stays shuts the face, and limits the growth by assumption. A lack of deposition by the precursor alone, or a window's upper end, is therefore no sign that it's stable. In the other limit, if its carbon can also become graphite with no barrier, which may be too easy, the precursor alone first goes on depositing at 325 °C in rev-vdW-DF2. Only bare C atoms and chains become graphite, so any other fragments can jam the face, and delay that by over 100 K.", "rev-vdW-DF2": 323.0, "r²SCAN+rVV10": 323.0, "optB88-vdW": 323.0, "RPBE": 348.0}, {"member": "Rh(EtCp)(chd)", "note": "Perhaps lower in rev-vdW-DF2, r²SCAN+rVV10, optB88-vdW and RPBE. At 100 to 175 °C in RPBE the deposit rises in step with the precursor's dose, though the precursor alone deposits almost nothing. That run has only the shared steps, and may crowd the precursor's own O, N or Si differently, so either result may be false. In the model all sites are alike, and each fragment and top has the best place that was found, so on this face every site can act as the step's edge, and the terraces have no paths of their own. As the precursor lands, a ligand already lets go of much of its hold on the metal, so its binding includes that, and its first barriers aren't those of the whole molecule. Whether a search finds such a form is partly chance, and can make similar precursors' binding differ by over 2 eV. The precursor's carbon has no sink in the model's main runs, so any that stays shuts the face, and limits the growth by assumption. A lack of deposition by the precursor alone, or a window's upper end, is therefore no sign that it's stable. In the other limit, if its carbon can also become graphite with no barrier, which may be too easy, the precursor alone first goes on depositing at 275 °C in rev-vdW-DF2. Only bare C atoms and chains become graphite, so any other fragments can jam the face, and delay that by over 100 K.", "rev-vdW-DF2": 323.0, "r²SCAN+rVV10": 323.0, "optB88-vdW": 323.0, "RPBE": 323.0}, {"member": "Rh(EtCp)(cod)", "note": "None up to 923 K in RPBE. Perhaps lower in rev-vdW-DF2, r²SCAN+rVV10 and optB88-vdW. Its outcome depends on steps whose tops weren't found. In the model all sites are alike, and each fragment and top has the best place that was found, so on this face every site can act as the step's edge, and the terraces have no paths of their own. As the precursor lands, a ligand already lets go of much of its hold on the metal, so its binding includes that, and its first barriers aren't those of the whole molecule. Whether a search finds such a form is partly chance, and can make similar precursors' binding differ by over 2 eV. The precursor's carbon has no sink in the model's main runs, so any that stays shuts the face, and limits the growth by assumption. A lack of deposition by the precursor alone, or a window's upper end, is therefore no sign that it's stable. In the other limit, if its carbon can also become graphite with no barrier, which may be too easy, the precursor alone first goes on depositing at 275 °C in rev-vdW-DF2. Only bare C atoms and chains become graphite, so any other fragments can jam the face, and delay that by over 100 K.", "rev-vdW-DF2": 323.0, "r²SCAN+rVV10": 323.0, "optB88-vdW": 323.0}, {"member": "Rh(MeCp)(chd)", "note": "Perhaps lower in rev-vdW-DF2, r²SCAN+rVV10, optB88-vdW and RPBE. In the model all sites are alike, and each fragment and top has the best place that was found, so on this face every site can act as the step's edge, and the terraces have no paths of their own. As the precursor lands, a ligand already lets go of much of its hold on the metal, so its binding includes that, and its first barriers aren't those of the whole molecule. Whether a search finds such a form is partly chance, and can make similar precursors' binding differ by over 2 eV. The precursor's carbon has no sink in the model's main runs, so any that stays shuts the face, and limits the growth by assumption. A lack of deposition by the precursor alone, or a window's upper end, is therefore no sign that it's stable. In the other limit, if its carbon can also become graphite with no barrier, which may be too easy, the precursor alone first goes on depositing at 100 °C in rev-vdW-DF2. Only bare C atoms and chains become graphite, so any other fragments can jam the face, and delay that by over 100 K.", "rev-vdW-DF2": 323.0, "r²SCAN+rVV10": 323.0, "optB88-vdW": 323.0, "RPBE": 323.0}, {"member": "Rh(acac)(CO)2", "note": "Perhaps lower in rev-vdW-DF2, r²SCAN+rVV10, optB88-vdW and RPBE. In the model all sites are alike, and each fragment and top has the best place that was found, so on this face every site can act as the step's edge, and the terraces have no paths of their own. As the precursor lands, a ligand already lets go of much of its hold on the metal, so its binding includes that, and its first barriers aren't those of the whole molecule. Whether a search finds such a form is partly chance, and can make similar precursors' binding differ by over 2 eV. The precursor's carbon has no sink in the model's main runs, so any that stays shuts the face, and limits the growth by assumption. A lack of deposition by the precursor alone, or a window's upper end, is therefore no sign that it's stable. In the other limit, if its carbon can also become graphite with no barrier, which may be too easy, the precursor alone first goes on depositing at 125 °C in rev-vdW-DF2. Only bare C atoms and chains become graphite, so any other fragments can jam the face, and delay that by over 100 K. Near or below the simulated amounts of C* and O*, DFT's layers rebuild the face or react, so their saturation is unsure, and a real face may go on reacting.", "rev-vdW-DF2": 323.0, "r²SCAN+rVV10": 323.0, "optB88-vdW": 323.0, "RPBE": 323.0}, {"member": "Rh(acac)(cod)", "note": "Perhaps lower in rev-vdW-DF2, r²SCAN+rVV10, optB88-vdW and RPBE. In the model all sites are alike, and each fragment and top has the best place that was found, so on this face every site can act as the step's edge, and the terraces have no paths of their own. As the precursor lands, a ligand already lets go of much of its hold on the metal, so its binding includes that, and its first barriers aren't those of the whole molecule. Whether a search finds such a form is partly chance, and can make similar precursors' binding differ by over 2 eV. The precursor's carbon has no sink in the model's main runs, so any that stays shuts the face, and limits the growth by assumption. A lack of deposition by the precursor alone, or a window's upper end, is therefore no sign that it's stable. In the other limit, if its carbon can also become graphite with no barrier, which may be too easy, the precursor alone first goes on depositing at 275 °C in rev-vdW-DF2. Only bare C atoms and chains become graphite, so any other fragments can jam the face, and delay that by over 100 K. Near or below the simulated amounts of O*, DFT's layers rebuild the face or react, so their saturation is unsure, and a real face may go on reacting.", "rev-vdW-DF2": 323.0, "r²SCAN+rVV10": 323.0, "optB88-vdW": 323.0, "RPBE": 323.0}, {"member": "Rh(acac)3", "note": "None up to 923 K in RPBE. Perhaps lower in rev-vdW-DF2, r²SCAN+rVV10 and optB88-vdW. In the model all sites are alike, and each fragment and top has the best place that was found, so on this face every site can act as the step's edge, and the terraces have no paths of their own. The precursor's carbon has no sink in the model's main runs, so any that stays shuts the face, and limits the growth by assumption. A lack of deposition by the precursor alone, or a window's upper end, is therefore no sign that it's stable. In the other limit, if its carbon can also become graphite with no barrier, which may be too easy, the precursor alone first goes on depositing at 200 °C in rev-vdW-DF2. Only bare C atoms and chains become graphite, so any other fragments can jam the face, and delay that by over 100 K. Near or below the simulated amounts of C* and O*, DFT's layers rebuild the face or react, so their saturation is unsure, and a real face may go on reacting.", "rev-vdW-DF2": 323.0, "r²SCAN+rVV10": 323.0, "optB88-vdW": 323.0}, {"member": "Rh(cod)Cp", "note": "None up to 923 K in RPBE. Perhaps lower in rev-vdW-DF2, r²SCAN+rVV10 and optB88-vdW. Its outcome depends on steps whose tops weren't found. In the model all sites are alike, and each fragment and top has the best place that was found, so on this face every site can act as the step's edge, and the terraces have no paths of their own. As the precursor lands, a ligand already lets go of much of its hold on the metal, so its binding includes that, and its first barriers aren't those of the whole molecule. Whether a search finds such a form is partly chance, and can make similar precursors' binding differ by over 2 eV. The precursor's carbon has no sink in the model's main runs, so any that stays shuts the face, and limits the growth by assumption. A lack of deposition by the precursor alone, or a window's upper end, is therefore no sign that it's stable. In the other limit, if its carbon can also become graphite with no barrier, which may be too easy, the precursor alone first goes on depositing at 300 °C in rev-vdW-DF2. Only bare C atoms and chains become graphite, so any other fragments can jam the face, and delay that by over 100 K.", "rev-vdW-DF2": 323.0, "r²SCAN+rVV10": 323.0, "optB88-vdW": 323.0}, {"member": "Rh(hfac)(CO)2", "note": "Perhaps lower in rev-vdW-DF2, r²SCAN+rVV10, optB88-vdW and RPBE. In the model all sites are alike, and each fragment and top has the best place that was found, so on this face every site can act as the step's edge, and the terraces have no paths of their own. As the precursor lands, a ligand already lets go of much of its hold on the metal, so its binding includes that, and its first barriers aren't those of the whole molecule. Whether a search finds such a form is partly chance, and can make similar precursors' binding differ by over 2 eV. The precursor's carbon has no sink in the model's main runs, so any that stays shuts the face, and limits the growth by assumption. A lack of deposition by the precursor alone, or a window's upper end, is therefore no sign that it's stable. In the other limit, if its carbon can also become graphite with no barrier, which may be too easy, the precursor alone still stops up to 650 °C in rev-vdW-DF2. Other residues, or fragments that don't reach bare C, can still shut the face, so that is no sign of stability either. Near or below the simulated amounts of O*, DFT's layers rebuild the face or react, so their saturation is unsure, and a real face may go on reacting.", "rev-vdW-DF2": 323.0, "r²SCAN+rVV10": 323.0, "optB88-vdW": 323.0, "RPBE": 323.0}, {"member": "RhCp(CO)2", "note": "Perhaps lower in rev-vdW-DF2, r²SCAN+rVV10 and optB88-vdW. In the model all sites are alike, and each fragment and top has the best place that was found, so on this face every site can act as the step's edge, and the terraces have no paths of their own. As the precursor lands, a ligand already lets go of much of its hold on the metal, so its binding includes that, and its first barriers aren't those of the whole molecule. Whether a search finds such a form is partly chance, and can make similar precursors' binding differ by over 2 eV. The precursor's carbon has no sink in the model's main runs, so any that stays shuts the face, and limits the growth by assumption. A lack of deposition by the precursor alone, or a window's upper end, is therefore no sign that it's stable. In the other limit, if its carbon can also become graphite with no barrier, which may be too easy, the precursor alone first goes on depositing at 350 °C in rev-vdW-DF2. Only bare C atoms and chains become graphite, so any other fragments can jam the face, and delay that by over 100 K. Near or below the simulated amounts of O*, DFT's layers rebuild the face or react, so their saturation is unsure, and a real face may go on reacting.", "rev-vdW-DF2": 323.0, "r²SCAN+rVV10": 323.0, "optB88-vdW": 323.0, "RPBE": 373.0}, {"member": "[RhCl(CO)2]2", "note": "None up to 923 K in rev-vdW-DF2, r²SCAN+rVV10, optB88-vdW and RPBE. In the model all sites are alike, and each fragment and top has the best place that was found, so on this face every site can act as the step's edge, and the terraces have no paths of their own. The precursor's carbon has no sink in the model's main runs, so any that stays shuts the face, and limits the growth by assumption. A lack of deposition by the precursor alone, or a window's upper end, is therefore no sign that it's stable. In the other limit, if its carbon can also become graphite with no barrier, which may be too easy, the precursor alone first goes on depositing at 175 °C in rev-vdW-DF2. Only bare C atoms and chains become graphite, so any other fragments can jam the face, and delay that by over 100 K. RhCl3 (which is assumed to be as volatile as RhI3) leaves as fast as its vapour pressure in the model allows at 475 to 575 °C in rev-vdW-DF2; 550 to 650 °C in r²SCAN+rVV10; 525 to 650 °C in optB88-vdW. That rate is an upper bound, and the pressure can be several powers of ten off, so any etching, onset or end of growth there is unsure. Near or below the simulated amounts of O*, DFT's layers rebuild the face or react, so their saturation is unsure, and a real face may go on reacting."}], "agreement": {"margin": 25.0, "all methods but RPBE": {"on_each_member's_sign": {"agree": 14, "disagree": 0}, "on_each_pair's_order": {"agree": 0, "disagree": 0, "too_close_to_tell": 91}}, "all methods": {"on_each_member's_sign": {"agree": 14, "disagree": 0}, "on_each_pair's_order": {"agree": 0, "disagree": 0, "too_close_to_tell": 91}}, "r²SCAN+rVV10 against rev-vdW-DF2": {"on_each_member's_sign": {"agree": 14, "disagree": 0}, "on_each_pair's_order": {"agree": 0, "disagree": 0, "too_close_to_tell": 91}, "mean_difference": 0.0, "mean_absolute_difference_as_percent_of_the_mean_size": 0.0, "mean_absolute_difference_in_changes_between_members_as_percent_of_their_mean_size": null}, "optB88-vdW against rev-vdW-DF2": {"on_each_member's_sign": {"agree": 14, "disagree": 0}, "on_each_pair's_order": {"agree": 0, "disagree": 0, "too_close_to_tell": 91}, "mean_difference": 0.0, "mean_absolute_difference_as_percent_of_the_mean_size": 0.0, "mean_absolute_difference_in_changes_between_members_as_percent_of_their_mean_size": null}, "RPBE against rev-vdW-DF2": {"on_each_member's_sign": {"agree": 10, "disagree": 0}, "on_each_pair's_order": {"agree": 0, "disagree": 0, "too_close_to_tell": 45}, "mean_difference": 7.5, "mean_absolute_difference_as_percent_of_the_mean_size": 2.3, "mean_absolute_difference_in_changes_between_members_as_percent_of_their_mean_size": null}}}, {"quantity": "the lowest temperature at which the precursor by itself goes on depositing if its carbon can also become graphite with no barrier, in K", "methods_and_checks": ["Our own mean-field simulations of thermal ALD on one face of the film, every 25 °C from 50 to 650 °C, with rate constants from plane-wave DFT: rev-vdW-DF2's structures and vibrations, and each functional's single points. Doses are 10 Pa of the precursor for 2 s and 100 Pa of each co-reactant for 10 s. optB88-vdW is close kin to rev-vdW-DF2, and RPBE has no dispersion, which can give a molecule a false barrier to landing. The model has only the film's own surface and buries free carbon only where a quantity says so, so it can miss the decomposition that ends a real window. It assumes that by-products never return, so that an uphill cycle can run, that a dose of Si or B limits itself, and that just one layer of a compound film can react in a cycle, and mixes freely. It also assumes that H and a co-reactant's own species don't crowd the precursor's, though in DFT's layers they do. Many windows rest on that, so a note gives rev-vdW-DF2's value with shared crowding where it differs. Each cycle has its own list of steps, whose choice can change a carbon-bearing precursor's growth hundreds of times, and decide whether there is any. A full layer can jam, since a step's products need their whole size in it, which can give a false lack of growth. Growth can be very sensitive to those sizes: making one residue 7% smaller cut one cycle's a hundredfold, and giving fragments that differ only in H their own sizes, in place of one, moved some onsets by over 200 K, in several functionals alike. Growth counts as the film's where it's near its composition, the precursor doesn't go on depositing with its residues, and no one foreign solid stays favoured, with over one atom a nm² of its foreign elements on the face, through all the doses (in unlimited growth, the precursor's) of the last cycle, or of most of the last ones where they swing. One usually is after some dose, so a real film may be impure. Growth doesn't count as self-limited where a longer dose of the precursor, or of a co-reactant with Al or Zn, was found to raise the deposit steeply, to several layers. All four functionals put every checked deposition from a halide, a carbonyl or RuO4 too far uphill, by about half of its enthalpy's mean size, so a lack of growth, or etching, may be false even where they agree. This model missed our pass mark against published processes (70% of each outcome right, and temperatures within 50 K, better than guessing their median and 75% in order). So did an earlier version, whose cases guided its changes. It ran at its own doses, on flat faces, and is fitted to no case, but wasn't built blind to any. Growth counted, self-limited or not, at any temperature that the paper tried, unless one foreign solid stayed favoured. The figures are rev-vdW-DF2's. Its new cases are too few for a pass. Of 6 processes that grew the metal, it grew it in 3, but all of those are just old cases with one more dose. In 6 that grew an oxide or a nitride, it grew no metal, but nothing else either. For 7 precursors, its temperatures of decomposition were a mean 219 K from the published ones (42% of the absolute temperature; +162 K with its sign), or 120 K (23%; +40 K) if their carbon can become graphite, against 85 K for guessing their median. Many of the published ones are only upper bounds, and one is disputed. On the old cases, which are no test of the changes, it grew the metal in 19 of the 24 that did (RPBE in 4, and rev-vdW-DF2 in 2 if every adsorbate crowds every other), and wrongly in 3 of the 11 that didn't. It was off by 78 K (16%; +58 K) in 18 lowest reported temperatures of growth, against 47 K for guessing, and by 267 K (50%; +255 K) in 8 of decomposition, or 126 K (24%; +37 K) with graphite, against 86 K. Temperatures outside 50 to 650 °C count as those ends, and without graphite 9 of the 15 precursors didn't decompose below 650 °C. Most of the processes that grew the metal burn the ligands of Ru, Rh or Ir, and none confirms the model's growth from a chloride, or of a silicide or an aluminide. The model also missed our pass mark on published processes for Co, Cu, Ni, Pt, W and four nitrides, with no silicide or aluminide among them. They were listed beforehand, but the model was then changed after runs on closely related cycles, and a few weren't calculated. In rev-vdW-DF2 it grew the metal in 13 of 15 that did (7 if every adsorbate crowds every other, and 4 in RPBE), though two of those were only a Cu precursor's own decomposition. The count stayed at 13 until more of nitrogen's steps were added, which made it 14, but that came after these results had been seen, so the gain is no test. It grew the metal in just 2 of 12 more that had been set aside as poorer tests. It grew a conducting nitride in 2 of 10 that did, and only from 450 °C. Of 28 that gave an oxide, another nitride or nothing, it wrongly grew the conductor in 11 (4 with that crowding), and nothing in 14. With O₂ or O₃ as the only co-reactant, all 12 processes of Co, Cu, Ni and W really gave oxides, but it gave the metal in 7. It was off by a mean 122 K (23% of the absolute temperature; +89 K with its sign) in 11 lowest reported temperatures of growth, most of all on the nitrides, against 79 K for guessing their median. In 11 temperatures of decomposition, many only bounds and none on Cu or Ni, it was off by 264 K (51%; +264 K), or 135 K (26%; +84 K) with graphite, against 66 K. Those figures count as 650 °C the 2 that didn't grow below that, and the 7 that didn't decompose (1 with graphite)."], "members": [{"member": "Rh(C2H4)2(acac)", "note": "No temperature can be given in RPBE. In the model all sites are alike, and each fragment and top has the best place that was found, so on this face every site can act as the step's edge, and the terraces have no paths of their own. The precursor's carbon has no sink in the model's main runs, so any that stays shuts the face, and limits the growth by assumption. A lack of deposition by the precursor alone, or a window's upper end, is therefore no sign that it's stable. In the other limit, if its carbon can also become graphite with no barrier, which may be too easy, the precursor alone first goes on depositing at 150 °C in rev-vdW-DF2. Only bare C atoms and chains become graphite, so any other fragments can jam the face, and delay that by over 100 K. Near or below the simulated amounts of C* and O*, DFT's layers rebuild the face or react, so their saturation is unsure, and a real face may go on reacting.", "rev-vdW-DF2": 423.0, "r²SCAN+rVV10": 448.0, "optB88-vdW": 423.0}, {"member": "Rh(C2H4)2Cp", "note": "With shared crowding, 473 K. In the model all sites are alike, and each fragment and top has the best place that was found, so on this face every site can act as the step's edge, and the terraces have no paths of their own. As the precursor lands, a ligand already lets go of much of its hold on the metal, so its binding includes that, and its first barriers aren't those of the whole molecule. Whether a search finds such a form is partly chance, and can make similar precursors' binding differ by over 2 eV. The precursor's carbon has no sink in the model's main runs, so any that stays shuts the face, and limits the growth by assumption. A lack of deposition by the precursor alone, or a window's upper end, is therefore no sign that it's stable. In the other limit, if its carbon can also become graphite with no barrier, which may be too easy, the precursor alone first goes on depositing at 325 °C in rev-vdW-DF2. Only bare C atoms and chains become graphite, so any other fragments can jam the face, and delay that by over 100 K.", "rev-vdW-DF2": 598.0, "r²SCAN+rVV10": 648.0, "optB88-vdW": 623.0, "RPBE": 448.0}, {"member": "Rh(CH2CHCH2)(CO)2", "note": "In the model all sites are alike, and each fragment and top has the best place that was found, so on this face every site can act as the step's edge, and the terraces have no paths of their own. As the precursor lands, a ligand already lets go of much of its hold on the metal, so its binding includes that, and its first barriers aren't those of the whole molecule. Whether a search finds such a form is partly chance, and can make similar precursors' binding differ by over 2 eV. The precursor's carbon has no sink in the model's main runs, so any that stays shuts the face, and limits the growth by assumption. A lack of deposition by the precursor alone, or a window's upper end, is therefore no sign that it's stable. In the other limit, if its carbon can also become graphite with no barrier, which may be too easy, the precursor alone first goes on depositing at 200 °C in rev-vdW-DF2. Only bare C atoms and chains become graphite, so any other fragments can jam the face, and delay that by over 100 K. Near or below the simulated amounts of O*, DFT's layers rebuild the face or react, so their saturation is unsure, and a real face may go on reacting.", "rev-vdW-DF2": 473.0, "r²SCAN+rVV10": 473.0, "optB88-vdW": 498.0, "RPBE": 448.0}, {"member": "Rh(CH2CHCH2)3", "note": "In the model all sites are alike, and each fragment and top has the best place that was found, so on this face every site can act as the step's edge, and the terraces have no paths of their own. As the precursor lands, a ligand already lets go of much of its hold on the metal, so its binding includes that, and its first barriers aren't those of the whole molecule. Whether a search finds such a form is partly chance, and can make similar precursors' binding differ by over 2 eV. The precursor's carbon has no sink in the model's main runs, so any that stays shuts the face, and limits the growth by assumption. A lack of deposition by the precursor alone, or a window's upper end, is therefore no sign that it's stable. In the other limit, if its carbon can also become graphite with no barrier, which may be too easy, the precursor alone first goes on depositing at 225 °C in rev-vdW-DF2. Only bare C atoms and chains become graphite, so any other fragments can jam the face, and delay that by over 100 K.", "rev-vdW-DF2": 498.0, "r²SCAN+rVV10": 498.0, "optB88-vdW": 523.0, "RPBE": 473.0}, {"member": "Rh(CH2CHCHCH2)Cp", "note": "With shared crowding, 473 K. In the model all sites are alike, and each fragment and top has the best place that was found, so on this face every site can act as the step's edge, and the terraces have no paths of their own. As the precursor lands, a ligand already lets go of much of its hold on the metal, so its binding includes that, and its first barriers aren't those of the whole molecule. Whether a search finds such a form is partly chance, and can make similar precursors' binding differ by over 2 eV. The precursor's carbon has no sink in the model's main runs, so any that stays shuts the face, and limits the growth by assumption. A lack of deposition by the precursor alone, or a window's upper end, is therefore no sign that it's stable. In the other limit, if its carbon can also become graphite with no barrier, which may be too easy, the precursor alone first goes on depositing at 325 °C in rev-vdW-DF2. Only bare C atoms and chains become graphite, so any other fragments can jam the face, and delay that by over 100 K.", "rev-vdW-DF2": 598.0, "r²SCAN+rVV10": 648.0, "optB88-vdW": 623.0, "RPBE": 523.0}, {"member": "Rh(EtCp)(chd)", "note": "Perhaps lower in RPBE. At 100 to 175 °C in RPBE the deposit rises in step with the precursor's dose, though the precursor alone deposits almost nothing. That run has only the shared steps, and may crowd the precursor's own O, N or Si differently, so either result may be false. In the model all sites are alike, and each fragment and top has the best place that was found, so on this face every site can act as the step's edge, and the terraces have no paths of their own. As the precursor lands, a ligand already lets go of much of its hold on the metal, so its binding includes that, and its first barriers aren't those of the whole molecule. Whether a search finds such a form is partly chance, and can make similar precursors' binding differ by over 2 eV. The precursor's carbon has no sink in the model's main runs, so any that stays shuts the face, and limits the growth by assumption. A lack of deposition by the precursor alone, or a window's upper end, is therefore no sign that it's stable. In the other limit, if its carbon can also become graphite with no barrier, which may be too easy, the precursor alone first goes on depositing at 275 °C in rev-vdW-DF2. Only bare C atoms and chains become graphite, so any other fragments can jam the face, and delay that by over 100 K.", "rev-vdW-DF2": 548.0, "r²SCAN+rVV10": 573.0, "optB88-vdW": 548.0, "RPBE": 323.0}, {"member": "Rh(EtCp)(cod)", "note": "No temperature can be given in RPBE. Its outcome depends on steps whose tops weren't found. In the model all sites are alike, and each fragment and top has the best place that was found, so on this face every site can act as the step's edge, and the terraces have no paths of their own. As the precursor lands, a ligand already lets go of much of its hold on the metal, so its binding includes that, and its first barriers aren't those of the whole molecule. Whether a search finds such a form is partly chance, and can make similar precursors' binding differ by over 2 eV. The precursor's carbon has no sink in the model's main runs, so any that stays shuts the face, and limits the growth by assumption. A lack of deposition by the precursor alone, or a window's upper end, is therefore no sign that it's stable. In the other limit, if its carbon can also become graphite with no barrier, which may be too easy, the precursor alone first goes on depositing at 275 °C in rev-vdW-DF2. Only bare C atoms and chains become graphite, so any other fragments can jam the face, and delay that by over 100 K.", "rev-vdW-DF2": 548.0, "r²SCAN+rVV10": 573.0, "optB88-vdW": 548.0}, {"member": "Rh(MeCp)(chd)", "note": "No temperature can be given in RPBE. Perhaps lower in optB88-vdW. With shared crowding, 323 K. In the model all sites are alike, and each fragment and top has the best place that was found, so on this face every site can act as the step's edge, and the terraces have no paths of their own. As the precursor lands, a ligand already lets go of much of its hold on the metal, so its binding includes that, and its first barriers aren't those of the whole molecule. Whether a search finds such a form is partly chance, and can make similar precursors' binding differ by over 2 eV. The precursor's carbon has no sink in the model's main runs, so any that stays shuts the face, and limits the growth by assumption. A lack of deposition by the precursor alone, or a window's upper end, is therefore no sign that it's stable. In the other limit, if its carbon can also become graphite with no barrier, which may be too easy, the precursor alone first goes on depositing at 100 °C in rev-vdW-DF2. Only bare C atoms and chains become graphite, so any other fragments can jam the face, and delay that by over 100 K.", "rev-vdW-DF2": 373.0, "r²SCAN+rVV10": 548.0, "optB88-vdW": 323.0}, {"member": "Rh(acac)(CO)2", "note": "In the model all sites are alike, and each fragment and top has the best place that was found, so on this face every site can act as the step's edge, and the terraces have no paths of their own. As the precursor lands, a ligand already lets go of much of its hold on the metal, so its binding includes that, and its first barriers aren't those of the whole molecule. Whether a search finds such a form is partly chance, and can make similar precursors' binding differ by over 2 eV. The precursor's carbon has no sink in the model's main runs, so any that stays shuts the face, and limits the growth by assumption. A lack of deposition by the precursor alone, or a window's upper end, is therefore no sign that it's stable. In the other limit, if its carbon can also become graphite with no barrier, which may be too easy, the precursor alone first goes on depositing at 125 °C in rev-vdW-DF2. Only bare C atoms and chains become graphite, so any other fragments can jam the face, and delay that by over 100 K. Near or below the simulated amounts of C* and O*, DFT's layers rebuild the face or react, so their saturation is unsure, and a real face may go on reacting.", "rev-vdW-DF2": 398.0, "r²SCAN+rVV10": 423.0, "optB88-vdW": 423.0, "RPBE": 398.0}, {"member": "Rh(acac)(cod)", "note": "No temperature can be given in RPBE. In the model all sites are alike, and each fragment and top has the best place that was found, so on this face every site can act as the step's edge, and the terraces have no paths of their own. As the precursor lands, a ligand already lets go of much of its hold on the metal, so its binding includes that, and its first barriers aren't those of the whole molecule. Whether a search finds such a form is partly chance, and can make similar precursors' binding differ by over 2 eV. The precursor's carbon has no sink in the model's main runs, so any that stays shuts the face, and limits the growth by assumption. A lack of deposition by the precursor alone, or a window's upper end, is therefore no sign that it's stable. In the other limit, if its carbon can also become graphite with no barrier, which may be too easy, the precursor alone first goes on depositing at 275 °C in rev-vdW-DF2. Only bare C atoms and chains become graphite, so any other fragments can jam the face, and delay that by over 100 K. Near or below the simulated amounts of O*, DFT's layers rebuild the face or react, so their saturation is unsure, and a real face may go on reacting.", "rev-vdW-DF2": 548.0, "r²SCAN+rVV10": 623.0, "optB88-vdW": 523.0}, {"member": "Rh(acac)3", "note": "No temperature can be given in RPBE. In the model all sites are alike, and each fragment and top has the best place that was found, so on this face every site can act as the step's edge, and the terraces have no paths of their own. The precursor's carbon has no sink in the model's main runs, so any that stays shuts the face, and limits the growth by assumption. A lack of deposition by the precursor alone, or a window's upper end, is therefore no sign that it's stable. In the other limit, if its carbon can also become graphite with no barrier, which may be too easy, the precursor alone first goes on depositing at 200 °C in rev-vdW-DF2. Only bare C atoms and chains become graphite, so any other fragments can jam the face, and delay that by over 100 K. Near or below the simulated amounts of C* and O*, DFT's layers rebuild the face or react, so their saturation is unsure, and a real face may go on reacting.", "rev-vdW-DF2": 473.0, "r²SCAN+rVV10": 523.0, "optB88-vdW": 473.0}, {"member": "Rh(cod)Cp", "note": "No temperature can be given in RPBE. With shared crowding, 598 K. Its outcome depends on steps whose tops weren't found. In the model all sites are alike, and each fragment and top has the best place that was found, so on this face every site can act as the step's edge, and the terraces have no paths of their own. As the precursor lands, a ligand already lets go of much of its hold on the metal, so its binding includes that, and its first barriers aren't those of the whole molecule. Whether a search finds such a form is partly chance, and can make similar precursors' binding differ by over 2 eV. The precursor's carbon has no sink in the model's main runs, so any that stays shuts the face, and limits the growth by assumption. A lack of deposition by the precursor alone, or a window's upper end, is therefore no sign that it's stable. In the other limit, if its carbon can also become graphite with no barrier, which may be too easy, the precursor alone first goes on depositing at 300 °C in rev-vdW-DF2. Only bare C atoms and chains become graphite, so any other fragments can jam the face, and delay that by over 100 K.", "rev-vdW-DF2": 573.0, "r²SCAN+rVV10": 623.0, "optB88-vdW": 598.0}, {"member": "Rh(hfac)(CO)2", "note": "No temperature can be given in rev-vdW-DF2, optB88-vdW and RPBE. In the model all sites are alike, and each fragment and top has the best place that was found, so on this face every site can act as the step's edge, and the terraces have no paths of their own. As the precursor lands, a ligand already lets go of much of its hold on the metal, so its binding includes that, and its first barriers aren't those of the whole molecule. Whether a search finds such a form is partly chance, and can make similar precursors' binding differ by over 2 eV. The precursor's carbon has no sink in the model's main runs, so any that stays shuts the face, and limits the growth by assumption. A lack of deposition by the precursor alone, or a window's upper end, is therefore no sign that it's stable. In the other limit, if its carbon can also become graphite with no barrier, which may be too easy, the precursor alone still stops up to 650 °C in rev-vdW-DF2. Other residues, or fragments that don't reach bare C, can still shut the face, so that is no sign of stability either. Near or below the simulated amounts of O*, DFT's layers rebuild the face or react, so their saturation is unsure, and a real face may go on reacting.", "r²SCAN+rVV10": 923.0}, {"member": "RhCp(CO)2", "note": "With shared crowding, 498 K. In the model all sites are alike, and each fragment and top has the best place that was found, so on this face every site can act as the step's edge, and the terraces have no paths of their own. As the precursor lands, a ligand already lets go of much of its hold on the metal, so its binding includes that, and its first barriers aren't those of the whole molecule. Whether a search finds such a form is partly chance, and can make similar precursors' binding differ by over 2 eV. The precursor's carbon has no sink in the model's main runs, so any that stays shuts the face, and limits the growth by assumption. A lack of deposition by the precursor alone, or a window's upper end, is therefore no sign that it's stable. In the other limit, if its carbon can also become graphite with no barrier, which may be too easy, the precursor alone first goes on depositing at 350 °C in rev-vdW-DF2. Only bare C atoms and chains become graphite, so any other fragments can jam the face, and delay that by over 100 K. Near or below the simulated amounts of O*, DFT's layers rebuild the face or react, so their saturation is unsure, and a real face may go on reacting.", "rev-vdW-DF2": 623.0, "r²SCAN+rVV10": 673.0, "optB88-vdW": 623.0, "RPBE": 573.0}, {"member": "[RhCl(CO)2]2", "note": "In the model all sites are alike, and each fragment and top has the best place that was found, so on this face every site can act as the step's edge, and the terraces have no paths of their own. The precursor's carbon has no sink in the model's main runs, so any that stays shuts the face, and limits the growth by assumption. A lack of deposition by the precursor alone, or a window's upper end, is therefore no sign that it's stable. In the other limit, if its carbon can also become graphite with no barrier, which may be too easy, the precursor alone first goes on depositing at 175 °C in rev-vdW-DF2. Only bare C atoms and chains become graphite, so any other fragments can jam the face, and delay that by over 100 K. RhCl3 (which is assumed to be as volatile as RhI3) leaves as fast as its vapour pressure in the model allows at 475 to 575 °C in rev-vdW-DF2; 550 to 650 °C in r²SCAN+rVV10; 525 to 650 °C in optB88-vdW. That rate is an upper bound, and the pressure can be several powers of ten off, so any etching, onset or end of growth there is unsure. Near or below the simulated amounts of O*, DFT's layers rebuild the face or react, so their saturation is unsure, and a real face may go on reacting.", "rev-vdW-DF2": 448.0, "r²SCAN+rVV10": 498.0, "optB88-vdW": 473.0, "RPBE": 423.0}], "agreement": {"margin": 25.0, "all methods but RPBE": {"on_each_member's_sign": {"agree": 14, "disagree": 0}, "on_each_pair's_order": {"agree": 56, "disagree": 5, "too_close_to_tell": 30}}, "all methods": {"on_each_member's_sign": {"agree": 14, "disagree": 0}, "on_each_pair's_order": {"agree": 49, "disagree": 9, "too_close_to_tell": 33}}, "rev-vdW-DF2 against r²SCAN+rVV10": {"on_each_member's_sign": {"agree": 14, "disagree": 0}, "on_each_pair's_order": {"agree": 61, "disagree": 4, "too_close_to_tell": 26}, "mean_difference": -46.4, "mean_absolute_difference_as_percent_of_the_mean_size": 8.4, "mean_absolute_difference_in_changes_between_members_as_percent_of_their_mean_size": 42.5}, "optB88-vdW against r²SCAN+rVV10": {"on_each_member's_sign": {"agree": 14, "disagree": 0}, "on_each_pair's_order": {"agree": 59, "disagree": 5, "too_close_to_tell": 27}, "mean_difference": -39.3, "mean_absolute_difference_as_percent_of_the_mean_size": 8.4, "mean_absolute_difference_in_changes_between_members_as_percent_of_their_mean_size": 60.3}, "RPBE against r²SCAN+rVV10": {"on_each_member's_sign": {"agree": 8, "disagree": 0}, "on_each_pair's_order": {"agree": 14, "disagree": 4, "too_close_to_tell": 10}, "mean_difference": -103.0, "mean_absolute_difference_as_percent_of_the_mean_size": 18.6, "mean_absolute_difference_in_changes_between_members_as_percent_of_their_mean_size": 88.1}}}, {"quantity": "the width of the film's window of self-limited growth up to 400 °C, in K (25 for each temperature in it)", "methods_and_checks": ["Our own mean-field simulations of thermal ALD on one face of the film, every 25 °C from 50 to 650 °C, with rate constants from plane-wave DFT: rev-vdW-DF2's structures and vibrations, and each functional's single points. Doses are 10 Pa of the precursor for 2 s and 100 Pa of each co-reactant for 10 s. optB88-vdW is close kin to rev-vdW-DF2, and RPBE has no dispersion, which can give a molecule a false barrier to landing. The model has only the film's own surface and buries free carbon only where a quantity says so, so it can miss the decomposition that ends a real window. It assumes that by-products never return, so that an uphill cycle can run, that a dose of Si or B limits itself, and that just one layer of a compound film can react in a cycle, and mixes freely. It also assumes that H and a co-reactant's own species don't crowd the precursor's, though in DFT's layers they do. Many windows rest on that, so a note gives rev-vdW-DF2's value with shared crowding where it differs. Each cycle has its own list of steps, whose choice can change a carbon-bearing precursor's growth hundreds of times, and decide whether there is any. A full layer can jam, since a step's products need their whole size in it, which can give a false lack of growth. Growth can be very sensitive to those sizes: making one residue 7% smaller cut one cycle's a hundredfold, and giving fragments that differ only in H their own sizes, in place of one, moved some onsets by over 200 K, in several functionals alike. Growth counts as the film's where it's near its composition, the precursor doesn't go on depositing with its residues, and no one foreign solid stays favoured, with over one atom a nm² of its foreign elements on the face, through all the doses (in unlimited growth, the precursor's) of the last cycle, or of most of the last ones where they swing. One usually is after some dose, so a real film may be impure. Growth doesn't count as self-limited where a longer dose of the precursor, or of a co-reactant with Al or Zn, was found to raise the deposit steeply, to several layers. All four functionals put every checked deposition from a halide, a carbonyl or RuO4 too far uphill, by about half of its enthalpy's mean size, so a lack of growth, or etching, may be false even where they agree. This model missed our pass mark against published processes (70% of each outcome right, and temperatures within 50 K, better than guessing their median and 75% in order). So did an earlier version, whose cases guided its changes. It ran at its own doses, on flat faces, and is fitted to no case, but wasn't built blind to any. Growth counted, self-limited or not, at any temperature that the paper tried, unless one foreign solid stayed favoured. The figures are rev-vdW-DF2's. Its new cases are too few for a pass. Of 6 processes that grew the metal, it grew it in 3, but all of those are just old cases with one more dose. In 6 that grew an oxide or a nitride, it grew no metal, but nothing else either. For 7 precursors, its temperatures of decomposition were a mean 219 K from the published ones (42% of the absolute temperature; +162 K with its sign), or 120 K (23%; +40 K) if their carbon can become graphite, against 85 K for guessing their median. Many of the published ones are only upper bounds, and one is disputed. On the old cases, which are no test of the changes, it grew the metal in 19 of the 24 that did (RPBE in 4, and rev-vdW-DF2 in 2 if every adsorbate crowds every other), and wrongly in 3 of the 11 that didn't. It was off by 78 K (16%; +58 K) in 18 lowest reported temperatures of growth, against 47 K for guessing, and by 267 K (50%; +255 K) in 8 of decomposition, or 126 K (24%; +37 K) with graphite, against 86 K. Temperatures outside 50 to 650 °C count as those ends, and without graphite 9 of the 15 precursors didn't decompose below 650 °C. Most of the processes that grew the metal burn the ligands of Ru, Rh or Ir, and none confirms the model's growth from a chloride, or of a silicide or an aluminide. The model also missed our pass mark on published processes for Co, Cu, Ni, Pt, W and four nitrides, with no silicide or aluminide among them. They were listed beforehand, but the model was then changed after runs on closely related cycles, and a few weren't calculated. In rev-vdW-DF2 it grew the metal in 13 of 15 that did (7 if every adsorbate crowds every other, and 4 in RPBE), though two of those were only a Cu precursor's own decomposition. The count stayed at 13 until more of nitrogen's steps were added, which made it 14, but that came after these results had been seen, so the gain is no test. It grew the metal in just 2 of 12 more that had been set aside as poorer tests. It grew a conducting nitride in 2 of 10 that did, and only from 450 °C. Of 28 that gave an oxide, another nitride or nothing, it wrongly grew the conductor in 11 (4 with that crowding), and nothing in 14. With O₂ or O₃ as the only co-reactant, all 12 processes of Co, Cu, Ni and W really gave oxides, but it gave the metal in 7. It was off by a mean 122 K (23% of the absolute temperature; +89 K with its sign) in 11 lowest reported temperatures of growth, most of all on the nitrides, against 79 K for guessing their median. In 11 temperatures of decomposition, many only bounds and none on Cu or Ni, it was off by 264 K (51%; +264 K), or 135 K (26%; +84 K) with graphite, against 66 K. Those figures count as 650 °C the 2 that didn't grow below that, and the 7 that didn't decompose (1 with graphite)."], "members": [{"member": "Rh(C2H4)2(acac)", "note": "With shared crowding, 0 K. The precursor's own deposition leaves 50 K of rev-vdW-DF2's window if its carbon can also become graphite with no barrier. At 275 °C rev-vdW-DF2 favours solid C after Rh(C2H4)2(acac), by 0.89 eV an atom; and RhO2 after O2, by 0.46 eV an atom. The model keeps such atoms on top, for another dose to remove, so a real film may be less pure, or that solid. In the model all sites are alike, and each fragment and top has the best place that was found, so on this face every site can act as the step's edge, and the terraces have no paths of their own. The precursor's carbon has no sink in the model's main runs, so any that stays shuts the face, and limits the growth by assumption. A lack of deposition by the precursor alone, or a window's upper end, is therefore no sign that it's stable. In the other limit, if its carbon can also become graphite with no barrier, which may be too easy, the precursor alone first goes on depositing at 150 °C in rev-vdW-DF2. Only bare C atoms and chains become graphite, so any other fragments can jam the face, and delay that by over 100 K. RhO2 leaves as fast as its vapour pressure in the model allows at 350 to 425 °C in RPBE. That rate is an upper bound, and the pressure can be several powers of ten off, so any etching, onset or end of growth there is unsure. Up to 400 °C the film is etched as RhO2 in only some functionals (375 to 400 °C in RPBE), so that may be their error. At 375 °C that gas's vapour pressure is about 1e-17 Pa in rev-vdW-DF2, 1e-23 Pa in r²SCAN+rVV10, 1e-18 Pa in optB88-vdW and 1e-5 Pa in RPBE. In rev-vdW-DF2 at 75 to 150 and 325 to 650 °C the cycles leave over 1.5 units of adsorbed oxide on each nm². It's crowded by its footprint, a rough rule on which the growth can depend strongly. Near or below the simulated amounts of C* and O*, DFT's layers rebuild the face or react, so their saturation is unsure, and a real face may go on reacting.", "rev-vdW-DF2": 300.0, "r²SCAN+rVV10": 300.0, "optB88-vdW": 325.0, "RPBE": 0.0}, {"member": "Rh(C2H4)2Cp", "note": "With shared crowding, 25 K. The precursor's own deposition leaves 125 K of rev-vdW-DF2's window if its carbon can also become graphite with no barrier. At 300 °C rev-vdW-DF2 favours solid C after Rh(C2H4)2Cp, by 0.97 eV an atom; and RhO2 after O2, by 0.44 eV an atom. The model keeps such atoms on top, for another dose to remove, so a real film may be less pure, or that solid. In the model all sites are alike, and each fragment and top has the best place that was found, so on this face every site can act as the step's edge, and the terraces have no paths of their own. As the precursor lands, a ligand already lets go of much of its hold on the metal, so its binding includes that, and its first barriers aren't those of the whole molecule. Whether a search finds such a form is partly chance, and can make similar precursors' binding differ by over 2 eV. The precursor's carbon has no sink in the model's main runs, so any that stays shuts the face, and limits the growth by assumption. A lack of deposition by the precursor alone, or a window's upper end, is therefore no sign that it's stable. In the other limit, if its carbon can also become graphite with no barrier, which may be too easy, the precursor alone first goes on depositing at 325 °C in rev-vdW-DF2. Only bare C atoms and chains become graphite, so any other fragments can jam the face, and delay that by over 100 K. RhO2 leaves as fast as its vapour pressure in the model allows at 350 to 425 °C in RPBE. That rate is an upper bound, and the pressure can be several powers of ten off, so any etching, onset or end of growth there is unsure. At 200 °C in r²SCAN+rVV10; 175 °C in optB88-vdW the cycles don't settle, but swing, and their mean is given. Such swings need the model's uniform layer, and may not be real. Up to 400 °C the film is etched as RhO2 in only some functionals (400 °C in RPBE), so that may be their error. At 400 °C that gas's vapour pressure is about 1e-16 Pa in rev-vdW-DF2, 1e-21 Pa in r²SCAN+rVV10, 1e-17 Pa in optB88-vdW and 1e-4 Pa in RPBE. In rev-vdW-DF2 at 75 and 325 to 650 °C the cycles leave over 1.5 units of adsorbed oxide on each nm². It's crowded by its footprint, a rough rule on which the growth can depend strongly. Near or below the simulated amounts of O*, DFT's layers rebuild the face or react, so their saturation is unsure, and a real face may go on reacting.", "rev-vdW-DF2": 225.0, "r²SCAN+rVV10": 225.0, "optB88-vdW": 225.0, "RPBE": 225.0}, {"member": "Rh(CH2CHCH2)(CO)2", "note": "With shared crowding, 0 K. The precursor's own deposition leaves 0 K of rev-vdW-DF2's window if its carbon can also become graphite with no barrier. At 350 °C rev-vdW-DF2 favours solid C after Rh(CH2CHCH2)(CO)2, by 1.16 eV an atom; and RhO2 after O2, by 0.39 eV an atom. The model keeps such atoms on top, for another dose to remove, so a real film may be less pure, or that solid. In the model all sites are alike, and each fragment and top has the best place that was found, so on this face every site can act as the step's edge, and the terraces have no paths of their own. As the precursor lands, a ligand already lets go of much of its hold on the metal, so its binding includes that, and its first barriers aren't those of the whole molecule. Whether a search finds such a form is partly chance, and can make similar precursors' binding differ by over 2 eV. The precursor's carbon has no sink in the model's main runs, so any that stays shuts the face, and limits the growth by assumption. A lack of deposition by the precursor alone, or a window's upper end, is therefore no sign that it's stable. In the other limit, if its carbon can also become graphite with no barrier, which may be too easy, the precursor alone first goes on depositing at 200 °C in rev-vdW-DF2. Only bare C atoms and chains become graphite, so any other fragments can jam the face, and delay that by over 100 K. RhO2 leaves as fast as its vapour pressure in the model allows at 350 to 425 °C in RPBE. That rate is an upper bound, and the pressure can be several powers of ten off, so any etching, onset or end of growth there is unsure. Growth counts as self-limited at 325 to 425 °C in RPBE, though it's unlimited at a lower temperature. Only thresholds tell the two apart, so it may still rise in step with the dose. At 200 °C in optB88-vdW the cycles don't settle, but swing, and their mean is given. Such swings need the model's uniform layer, and may not be real. In rev-vdW-DF2 at 50 to 75 and 325 to 650 °C the cycles leave over 1.5 units of adsorbed oxide on each nm². It's crowded by its footprint, a rough rule on which the growth can depend strongly. Near or below the simulated amounts of O*, DFT's layers rebuild the face or react, so their saturation is unsure, and a real face may go on reacting.", "rev-vdW-DF2": 150.0, "r²SCAN+rVV10": 275.0, "RPBE": 175.0}, {"member": "Rh(CH2CHCH2)3", "note": "With shared crowding, 50 K. The precursor's own deposition leaves 0 K of rev-vdW-DF2's window if its carbon can also become graphite with no barrier. At 350 °C rev-vdW-DF2 favours solid C after Rh(CH2CHCH2)3, by 1.08 eV an atom; and RhO2 after O2, by 0.39 eV an atom. The model keeps such atoms on top, for another dose to remove, so a real film may be less pure, or that solid. In the model all sites are alike, and each fragment and top has the best place that was found, so on this face every site can act as the step's edge, and the terraces have no paths of their own. As the precursor lands, a ligand already lets go of much of its hold on the metal, so its binding includes that, and its first barriers aren't those of the whole molecule. Whether a search finds such a form is partly chance, and can make similar precursors' binding differ by over 2 eV. The precursor's carbon has no sink in the model's main runs, so any that stays shuts the face, and limits the growth by assumption. A lack of deposition by the precursor alone, or a window's upper end, is therefore no sign that it's stable. In the other limit, if its carbon can also become graphite with no barrier, which may be too easy, the precursor alone first goes on depositing at 225 °C in rev-vdW-DF2. Only bare C atoms and chains become graphite, so any other fragments can jam the face, and delay that by over 100 K. RhO2 leaves as fast as its vapour pressure in the model allows at 350 to 425 °C in RPBE. That rate is an upper bound, and the pressure can be several powers of ten off, so any etching, onset or end of growth there is unsure. In rev-vdW-DF2 at 50 to 75 and 325 to 650 °C the cycles leave over 1.5 units of adsorbed oxide on each nm². It's crowded by its footprint, a rough rule on which the growth can depend strongly. Near or below the simulated amounts of O*, DFT's layers rebuild the face or react, so their saturation is unsure, and a real face may go on reacting.", "rev-vdW-DF2": 150.0, "r²SCAN+rVV10": 175.0, "optB88-vdW": 125.0, "RPBE": 225.0}, {"member": "Rh(CH2CHCHCH2)Cp", "note": "With shared crowding, 50 K. The precursor's own deposition leaves 50 K of rev-vdW-DF2's window if its carbon can also become graphite with no barrier. At 350 °C rev-vdW-DF2 favours solid C after Rh(CH2CHCHCH2)Cp, by 0.60 eV an atom; and RhO2 after O2, by 0.39 eV an atom. The model keeps such atoms on top, for another dose to remove, so a real film may be less pure, or that solid. In the model all sites are alike, and each fragment and top has the best place that was found, so on this face every site can act as the step's edge, and the terraces have no paths of their own. As the precursor lands, a ligand already lets go of much of its hold on the metal, so its binding includes that, and its first barriers aren't those of the whole molecule. Whether a search finds such a form is partly chance, and can make similar precursors' binding differ by over 2 eV. The precursor's carbon has no sink in the model's main runs, so any that stays shuts the face, and limits the growth by assumption. A lack of deposition by the precursor alone, or a window's upper end, is therefore no sign that it's stable. In the other limit, if its carbon can also become graphite with no barrier, which may be too easy, the precursor alone first goes on depositing at 325 °C in rev-vdW-DF2. Only bare C atoms and chains become graphite, so any other fragments can jam the face, and delay that by over 100 K. RhO2 leaves as fast as its vapour pressure in the model allows at 350 to 425 °C in RPBE. That rate is an upper bound, and the pressure can be several powers of ten off, so any etching, onset or end of growth there is unsure. In rev-vdW-DF2 at 50 to 75 and 325 to 650 °C the cycles leave over 1.5 units of adsorbed oxide on each nm². It's crowded by its footprint, a rough rule on which the growth can depend strongly. Near or below the simulated amounts of O*, DFT's layers rebuild the face or react, so their saturation is unsure, and a real face may go on reacting.", "rev-vdW-DF2": 150.0, "r²SCAN+rVV10": 25.0, "optB88-vdW": 150.0, "RPBE": 250.0}, {"member": "Rh(EtCp)(chd)", "note": "With shared crowding, 50 K. The precursor's own deposition leaves 125 K of rev-vdW-DF2's window if its carbon can also become graphite with no barrier. At 275 °C rev-vdW-DF2 favours solid C after Rh(EtCp)(chd), by 0.60 eV an atom; and RhO2 after O2, by 0.46 eV an atom. The model keeps such atoms on top, for another dose to remove, so a real film may be less pure, or that solid. At 100 to 175 °C in RPBE the deposit rises in step with the precursor's dose, though the precursor alone deposits almost nothing. That run has only the shared steps, and may crowd the precursor's own O, N or Si differently, so either result may be false. In the model all sites are alike, and each fragment and top has the best place that was found, so on this face every site can act as the step's edge, and the terraces have no paths of their own. As the precursor lands, a ligand already lets go of much of its hold on the metal, so its binding includes that, and its first barriers aren't those of the whole molecule. Whether a search finds such a form is partly chance, and can make similar precursors' binding differ by over 2 eV. The precursor's carbon has no sink in the model's main runs, so any that stays shuts the face, and limits the growth by assumption. A lack of deposition by the precursor alone, or a window's upper end, is therefore no sign that it's stable. In the other limit, if its carbon can also become graphite with no barrier, which may be too easy, the precursor alone first goes on depositing at 275 °C in rev-vdW-DF2. Only bare C atoms and chains become graphite, so any other fragments can jam the face, and delay that by over 100 K. RhO2 leaves as fast as its vapour pressure in the model allows at 350 to 425 °C in RPBE. That rate is an upper bound, and the pressure can be several powers of ten off, so any etching, onset or end of growth there is unsure. At 150 °C in rev-vdW-DF2 the cycles don't settle, but swing, and their mean is given. Such swings need the model's uniform layer, and may not be real. In rev-vdW-DF2 at 50 to 75, 150 and 325 to 650 °C the cycles leave over 1.5 units of adsorbed oxide on each nm². It's crowded by its footprint, a rough rule on which the growth can depend strongly. Near or below the simulated amounts of O*, DFT's layers rebuild the face or react, so their saturation is unsure, and a real face may go on reacting.", "rev-vdW-DF2": 275.0, "r²SCAN+rVV10": 225.0, "optB88-vdW": 250.0, "RPBE": 0.0}, {"member": "Rh(EtCp)(cod)", "note": "With shared crowding, 75 K. The precursor's own deposition leaves 75 K of rev-vdW-DF2's window if its carbon can also become graphite with no barrier. At 300 °C rev-vdW-DF2 favours solid C after Rh(EtCp)(cod), by 0.72 eV an atom; and RhO2 after O2, by 0.44 eV an atom. The model keeps such atoms on top, for another dose to remove, so a real film may be less pure, or that solid. Its outcome depends on steps whose tops weren't found. In the model all sites are alike, and each fragment and top has the best place that was found, so on this face every site can act as the step's edge, and the terraces have no paths of their own. As the precursor lands, a ligand already lets go of much of its hold on the metal, so its binding includes that, and its first barriers aren't those of the whole molecule. Whether a search finds such a form is partly chance, and can make similar precursors' binding differ by over 2 eV. The precursor's carbon has no sink in the model's main runs, so any that stays shuts the face, and limits the growth by assumption. A lack of deposition by the precursor alone, or a window's upper end, is therefore no sign that it's stable. In the other limit, if its carbon can also become graphite with no barrier, which may be too easy, the precursor alone first goes on depositing at 275 °C in rev-vdW-DF2. Only bare C atoms and chains become graphite, so any other fragments can jam the face, and delay that by over 100 K. RhO2 leaves as fast as its vapour pressure in the model allows at 350 to 425 °C in RPBE. That rate is an upper bound, and the pressure can be several powers of ten off, so any etching, onset or end of growth there is unsure. Up to 400 °C the film is etched as RhO2 in only some functionals (375 to 400 °C in RPBE), so that may be their error. At 375 °C that gas's vapour pressure is about 1e-17 Pa in rev-vdW-DF2, 1e-23 Pa in r²SCAN+rVV10, 1e-18 Pa in optB88-vdW and 1e-5 Pa in RPBE. In rev-vdW-DF2 at 50 to 75 and 325 to 650 °C the cycles leave over 1.5 units of adsorbed oxide on each nm². It's crowded by its footprint, a rough rule on which the growth can depend strongly. Near or below the simulated amounts of O*, DFT's layers rebuild the face or react, so their saturation is unsure, and a real face may go on reacting.", "rev-vdW-DF2": 225.0, "r²SCAN+rVV10": 225.0, "optB88-vdW": 225.0, "RPBE": 0.0}, {"member": "Rh(MeCp)(chd)", "note": "With shared crowding, 0 K. The precursor's own deposition leaves 75 K of rev-vdW-DF2's window if its carbon can also become graphite with no barrier. At 275 °C rev-vdW-DF2 favours solid C after Rh(MeCp)(chd), by 0.32 eV an atom; and RhO2 after O2, by 0.46 eV an atom. The model keeps such atoms on top, for another dose to remove, so a real film may be less pure, or that solid. In the model all sites are alike, and each fragment and top has the best place that was found, so on this face every site can act as the step's edge, and the terraces have no paths of their own. As the precursor lands, a ligand already lets go of much of its hold on the metal, so its binding includes that, and its first barriers aren't those of the whole molecule. Whether a search finds such a form is partly chance, and can make similar precursors' binding differ by over 2 eV. The precursor's carbon has no sink in the model's main runs, so any that stays shuts the face, and limits the growth by assumption. A lack of deposition by the precursor alone, or a window's upper end, is therefore no sign that it's stable. In the other limit, if its carbon can also become graphite with no barrier, which may be too easy, the precursor alone first goes on depositing at 100 °C in rev-vdW-DF2. Only bare C atoms and chains become graphite, so any other fragments can jam the face, and delay that by over 100 K. RhO2 leaves as fast as its vapour pressure in the model allows at 350 to 425 °C in RPBE. That rate is an upper bound, and the pressure can be several powers of ten off, so any etching, onset or end of growth there is unsure. Growth counts as self-limited at 275 to 300 and 375 to 550 °C in optB88-vdW, though it's unlimited at a lower temperature. Only thresholds tell the two apart, so it may still rise in step with the dose. Growth counts as self-limited at 375 to 450 °C in rev-vdW-DF2, but may not be saturated, since at up to 100 K less the deposit rises steeply with a longer dose. At 50 to 75 °C in rev-vdW-DF2; 50 °C in optB88-vdW the cycles don't settle, but swing, and their mean is given. Such swings need the model's uniform layer, and may not be real. Up to 400 °C the film is etched as RhO2 in only some functionals (375 to 400 °C in RPBE), so that may be their error. At 375 °C that gas's vapour pressure is about 1e-17 Pa in rev-vdW-DF2, 1e-23 Pa in r²SCAN+rVV10, 1e-18 Pa in optB88-vdW and 1e-5 Pa in RPBE. In rev-vdW-DF2 at 50 to 100 and 325 to 650 °C the cycles leave over 1.5 units of adsorbed oxide on each nm². It's crowded by its footprint, a rough rule on which the growth can depend strongly. Near or below the simulated amounts of O*, DFT's layers rebuild the face or react, so their saturation is unsure, and a real face may go on reacting.", "rev-vdW-DF2": 250.0, "r²SCAN+rVV10": 225.0, "optB88-vdW": 100.0, "RPBE": 0.0}, {"member": "Rh(acac)(CO)2", "note": "With shared crowding, 25 K. The precursor's own deposition leaves 0 K of rev-vdW-DF2's window if its carbon can also become graphite with no barrier. At 275 °C rev-vdW-DF2 favours solid C after Rh(acac)(CO)2, by 1.05 eV an atom; and RhO2 after O2, by 0.46 eV an atom. The model keeps such atoms on top, for another dose to remove, so a real film may be less pure, or that solid. In the model all sites are alike, and each fragment and top has the best place that was found, so on this face every site can act as the step's edge, and the terraces have no paths of their own. As the precursor lands, a ligand already lets go of much of its hold on the metal, so its binding includes that, and its first barriers aren't those of the whole molecule. Whether a search finds such a form is partly chance, and can make similar precursors' binding differ by over 2 eV. The precursor's carbon has no sink in the model's main runs, so any that stays shuts the face, and limits the growth by assumption. A lack of deposition by the precursor alone, or a window's upper end, is therefore no sign that it's stable. In the other limit, if its carbon can also become graphite with no barrier, which may be too easy, the precursor alone first goes on depositing at 125 °C in rev-vdW-DF2. Only bare C atoms and chains become graphite, so any other fragments can jam the face, and delay that by over 100 K. RhO2 leaves as fast as its vapour pressure in the model allows at 350 to 425 °C in RPBE. That rate is an upper bound, and the pressure can be several powers of ten off, so any etching, onset or end of growth there is unsure. In rev-vdW-DF2 at 50 to 150 and 325 to 650 °C the cycles leave over 1.5 units of adsorbed oxide on each nm². It's crowded by its footprint, a rough rule on which the growth can depend strongly. Near or below the simulated amounts of C* and O*, DFT's layers rebuild the face or react, so their saturation is unsure, and a real face may go on reacting.", "rev-vdW-DF2": 275.0, "r²SCAN+rVV10": 275.0, "optB88-vdW": 300.0, "RPBE": 275.0}, {"member": "Rh(acac)(cod)", "note": "With shared crowding, 25 K. The precursor's own deposition leaves 75 K of rev-vdW-DF2's window if its carbon can also become graphite with no barrier. At 300 °C rev-vdW-DF2 favours solid C after Rh(acac)(cod), by 1.04 eV an atom; and RhO2 after O2, by 0.44 eV an atom. The model keeps such atoms on top, for another dose to remove, so a real film may be less pure, or that solid. In the model all sites are alike, and each fragment and top has the best place that was found, so on this face every site can act as the step's edge, and the terraces have no paths of their own. As the precursor lands, a ligand already lets go of much of its hold on the metal, so its binding includes that, and its first barriers aren't those of the whole molecule. Whether a search finds such a form is partly chance, and can make similar precursors' binding differ by over 2 eV. The precursor's carbon has no sink in the model's main runs, so any that stays shuts the face, and limits the growth by assumption. A lack of deposition by the precursor alone, or a window's upper end, is therefore no sign that it's stable. In the other limit, if its carbon can also become graphite with no barrier, which may be too easy, the precursor alone first goes on depositing at 275 °C in rev-vdW-DF2. Only bare C atoms and chains become graphite, so any other fragments can jam the face, and delay that by over 100 K. RhO2 leaves as fast as its vapour pressure in the model allows at 350 to 425 °C in RPBE. That rate is an upper bound, and the pressure can be several powers of ten off, so any etching, onset or end of growth there is unsure. Up to 400 °C the film is etched as RhO2 in only some functionals (400 °C in RPBE), so that may be their error. At 400 °C that gas's vapour pressure is about 1e-16 Pa in rev-vdW-DF2, 1e-21 Pa in r²SCAN+rVV10, 1e-17 Pa in optB88-vdW and 1e-4 Pa in RPBE. In rev-vdW-DF2 at 75 to 100, 150 and 325 to 650 °C the cycles leave over 1.5 units of adsorbed oxide on each nm². It's crowded by its footprint, a rough rule on which the growth can depend strongly. Near or below the simulated amounts of O*, DFT's layers rebuild the face or react, so their saturation is unsure, and a real face may go on reacting.", "rev-vdW-DF2": 225.0, "r²SCAN+rVV10": 250.0, "optB88-vdW": 200.0, "RPBE": 100.0}, {"member": "Rh(acac)3", "note": "With shared crowding, 0 K. The precursor's own deposition leaves 100 K of rev-vdW-DF2's window if its carbon can also become graphite with no barrier. At 275 °C rev-vdW-DF2 favours solid C after Rh(acac)3, by 0.66 eV an atom; and RhO2 after O2, by 0.46 eV an atom. The model keeps such atoms on top, for another dose to remove, so a real film may be less pure, or that solid. In the model all sites are alike, and each fragment and top has the best place that was found, so on this face every site can act as the step's edge, and the terraces have no paths of their own. The precursor's carbon has no sink in the model's main runs, so any that stays shuts the face, and limits the growth by assumption. A lack of deposition by the precursor alone, or a window's upper end, is therefore no sign that it's stable. In the other limit, if its carbon can also become graphite with no barrier, which may be too easy, the precursor alone first goes on depositing at 200 °C in rev-vdW-DF2. Only bare C atoms and chains become graphite, so any other fragments can jam the face, and delay that by over 100 K. RhO2 leaves as fast as its vapour pressure in the model allows at 350 to 425 °C in RPBE. That rate is an upper bound, and the pressure can be several powers of ten off, so any etching, onset or end of growth there is unsure. Up to 400 °C the film is etched as RhO2 in only some functionals (375 to 400 °C in RPBE), so that may be their error. At 375 °C that gas's vapour pressure is about 1e-17 Pa in rev-vdW-DF2, 1e-23 Pa in r²SCAN+rVV10, 1e-18 Pa in optB88-vdW and 1e-5 Pa in RPBE. In rev-vdW-DF2 at 75 to 150 and 325 to 650 °C the cycles leave over 1.5 units of adsorbed oxide on each nm². It's crowded by its footprint, a rough rule on which the growth can depend strongly. Near or below the simulated amounts of C* and O*, DFT's layers rebuild the face or react, so their saturation is unsure, and a real face may go on reacting.", "rev-vdW-DF2": 300.0, "r²SCAN+rVV10": 250.0, "optB88-vdW": 300.0, "RPBE": 0.0}, {"member": "Rh(cod)Cp", "note": "With shared crowding, 25 K. The precursor's own deposition leaves 75 K of rev-vdW-DF2's window if its carbon can also become graphite with no barrier. At 325 °C rev-vdW-DF2 favours solid C after Rh(cod)Cp, by 0.89 eV an atom; and RhO2 after O2, by 0.41 eV an atom. The model keeps such atoms on top, for another dose to remove, so a real film may be less pure, or that solid. Its outcome depends on steps whose tops weren't found. In the model all sites are alike, and each fragment and top has the best place that was found, so on this face every site can act as the step's edge, and the terraces have no paths of their own. As the precursor lands, a ligand already lets go of much of its hold on the metal, so its binding includes that, and its first barriers aren't those of the whole molecule. Whether a search finds such a form is partly chance, and can make similar precursors' binding differ by over 2 eV. The precursor's carbon has no sink in the model's main runs, so any that stays shuts the face, and limits the growth by assumption. A lack of deposition by the precursor alone, or a window's upper end, is therefore no sign that it's stable. In the other limit, if its carbon can also become graphite with no barrier, which may be too easy, the precursor alone first goes on depositing at 300 °C in rev-vdW-DF2. Only bare C atoms and chains become graphite, so any other fragments can jam the face, and delay that by over 100 K. RhO2 leaves as fast as its vapour pressure in the model allows at 350 to 425 °C in RPBE. That rate is an upper bound, and the pressure can be several powers of ten off, so any etching, onset or end of growth there is unsure. At 200 °C in optB88-vdW; 200 °C in RPBE the cycles don't settle, but swing, and their mean is given. Such swings need the model's uniform layer, and may not be real. Up to 400 °C the film is etched as RhO2 in only some functionals (375 to 400 °C in RPBE), so that may be their error. At 375 °C that gas's vapour pressure is about 1e-17 Pa in rev-vdW-DF2, 1e-23 Pa in r²SCAN+rVV10, 1e-18 Pa in optB88-vdW and 1e-5 Pa in RPBE. In rev-vdW-DF2 at 50 to 75 and 325 to 650 °C the cycles leave over 1.5 units of adsorbed oxide on each nm². It's crowded by its footprint, a rough rule on which the growth can depend strongly. Near or below the simulated amounts of O*, DFT's layers rebuild the face or react, so their saturation is unsure, and a real face may go on reacting.", "rev-vdW-DF2": 200.0, "r²SCAN+rVV10": 225.0, "optB88-vdW": 225.0, "RPBE": 0.0}, {"member": "Rh(hfac)(CO)2", "note": "In the model all sites are alike, and each fragment and top has the best place that was found, so on this face every site can act as the step's edge, and the terraces have no paths of their own. As the precursor lands, a ligand already lets go of much of its hold on the metal, so its binding includes that, and its first barriers aren't those of the whole molecule. Whether a search finds such a form is partly chance, and can make similar precursors' binding differ by over 2 eV. The precursor's carbon has no sink in the model's main runs, so any that stays shuts the face, and limits the growth by assumption. A lack of deposition by the precursor alone, or a window's upper end, is therefore no sign that it's stable. In the other limit, if its carbon can also become graphite with no barrier, which may be too easy, the precursor alone still stops up to 650 °C in rev-vdW-DF2. Other residues, or fragments that don't reach bare C, can still shut the face, so that is no sign of stability either. RhO2 leaves as fast as its vapour pressure in the model allows at 350 to 425 °C in RPBE. That rate is an upper bound, and the pressure can be several powers of ten off, so any etching, onset or end of growth there is unsure. Up to 400 °C the film is etched as RhO2 in only some functionals (375 to 400 °C in RPBE), so that may be their error. At 375 °C that gas's vapour pressure is about 1e-17 Pa in rev-vdW-DF2, 1e-23 Pa in r²SCAN+rVV10, 1e-18 Pa in optB88-vdW and 1e-5 Pa in RPBE. In rev-vdW-DF2 at 50 to 75 and 325 to 650 °C the cycles leave over 1.5 units of adsorbed oxide on each nm². It's crowded by its footprint, a rough rule on which the growth can depend strongly. Near or below the simulated amounts of O*, DFT's layers rebuild the face or react, so their saturation is unsure, and a real face may go on reacting.", "rev-vdW-DF2": 0.0, "r²SCAN+rVV10": 0.0, "optB88-vdW": 0.0, "RPBE": 0.0}, {"member": "RhCp(CO)2", "note": "With shared crowding, 75 K. The precursor's own deposition leaves 150 K of rev-vdW-DF2's window if its carbon can also become graphite with no barrier. At 300 °C rev-vdW-DF2 favours solid C after RhCp(CO)2, by 1.30 eV an atom; and RhO2 after O2, by 0.44 eV an atom. The model keeps such atoms on top, for another dose to remove, so a real film may be less pure, or that solid. In the model all sites are alike, and each fragment and top has the best place that was found, so on this face every site can act as the step's edge, and the terraces have no paths of their own. As the precursor lands, a ligand already lets go of much of its hold on the metal, so its binding includes that, and its first barriers aren't those of the whole molecule. Whether a search finds such a form is partly chance, and can make similar precursors' binding differ by over 2 eV. The precursor's carbon has no sink in the model's main runs, so any that stays shuts the face, and limits the growth by assumption. A lack of deposition by the precursor alone, or a window's upper end, is therefore no sign that it's stable. In the other limit, if its carbon can also become graphite with no barrier, which may be too easy, the precursor alone first goes on depositing at 350 °C in rev-vdW-DF2. Only bare C atoms and chains become graphite, so any other fragments can jam the face, and delay that by over 100 K. RhO2 leaves as fast as its vapour pressure in the model allows at 350 to 425 °C in RPBE. That rate is an upper bound, and the pressure can be several powers of ten off, so any etching, onset or end of growth there is unsure. In rev-vdW-DF2 at 50 to 75 and 325 to 650 °C the cycles leave over 1.5 units of adsorbed oxide on each nm². It's crowded by its footprint, a rough rule on which the growth can depend strongly. Near or below the simulated amounts of O*, DFT's layers rebuild the face or react, so their saturation is unsure, and a real face may go on reacting.", "rev-vdW-DF2": 225.0, "r²SCAN+rVV10": 225.0, "optB88-vdW": 225.0, "RPBE": 225.0}, {"member": "[RhCl(CO)2]2", "note": "In the model all sites are alike, and each fragment and top has the best place that was found, so on this face every site can act as the step's edge, and the terraces have no paths of their own. The precursor's carbon has no sink in the model's main runs, so any that stays shuts the face, and limits the growth by assumption. A lack of deposition by the precursor alone, or a window's upper end, is therefore no sign that it's stable. In the other limit, if its carbon can also become graphite with no barrier, which may be too easy, the precursor alone first goes on depositing at 175 °C in rev-vdW-DF2. Only bare C atoms and chains become graphite, so any other fragments can jam the face, and delay that by over 100 K. RhCl3 (which is assumed to be as volatile as RhI3) or RhO2 leaves as fast as its vapour pressure in the model allows at 475 to 575 °C in rev-vdW-DF2; 550 to 650 °C in r²SCAN+rVV10; 525 to 650 °C in optB88-vdW; 350 to 425 °C in RPBE. That rate is an upper bound, and the pressure can be several powers of ten off, so any etching, onset or end of growth there is unsure. At 125 °C in RPBE the face grows under a layer of RhCl3*, whose volatility is assumed and whose size is rough, so that growth may be false. In rev-vdW-DF2 at 325 to 650 °C the cycles leave over 1.5 units of adsorbed oxide on each nm². It's crowded by its footprint, a rough rule on which the growth can depend strongly. Near or below the simulated amounts of O*, DFT's layers rebuild the face or react, so their saturation is unsure, and a real face may go on reacting.", "rev-vdW-DF2": 0.0, "r²SCAN+rVV10": 0.0, "optB88-vdW": 0.0, "RPBE": 25.0}, {"member": "[RhCl(PF3)2]2", "note": "In the model all sites are alike, and each fragment and top has the best place that was found, so on this face every site can act as the step's edge, and the terraces have no paths of their own. RhCl3 (which is assumed to be as volatile as RhI3) or RhO2 leaves as fast as its vapour pressure in the model allows at 550 to 625 °C in r²SCAN+rVV10; 525 to 550 °C in optB88-vdW; 350 to 425 °C in RPBE. That rate is an upper bound, and the pressure can be several powers of ten off, so any etching, onset or end of growth there is unsure. Up to 400 °C the film is etched as RhO2 in only some functionals (375 to 400 °C in RPBE), so that may be their error. At 375 °C that gas's vapour pressure is about 1e-17 Pa in rev-vdW-DF2, 1e-23 Pa in r²SCAN+rVV10, 1e-18 Pa in optB88-vdW and 1e-5 Pa in RPBE. In rev-vdW-DF2 at 75 and 325 to 650 °C the cycles leave over 1.5 units of adsorbed oxide on each nm². It's crowded by its footprint, a rough rule on which the growth can depend strongly. Near or below the simulated amounts of O*, DFT's layers rebuild the face or react, so their saturation is unsure, and a real face may go on reacting.", "rev-vdW-DF2": 0.0, "r²SCAN+rVV10": 0.0, "optB88-vdW": 0.0, "RPBE": 25.0}]}]}